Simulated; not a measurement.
{"series": "Thermal ALD on Ru(0001) with CH3CH2OH", "what_changes": "the metal's precursor", "about": "These values are gathered from the members' own records, and the series may have further members that aren't given here. A pair of members is compared in the methods that have both. The methods disagree on it if two put it in opposite orders, each by more than any stated margin, and it's otherwise too close to tell if one is within that margin. Signs are counted likewise. A percentage is null where the mean size is within the margin. Agreement between methods doesn't show that they're right.", "quantities": [{"quantity": "the lowest temperature at which the film grows, limited or not, in K", "methods_and_checks": ["Our own mean-field simulations of thermal ALD on one face of the film, every 25 °C from 50 to 650 °C, with rate constants from plane-wave DFT: rev-vdW-DF2's structures and vibrations, and each functional's single points. Doses are 10 Pa of the precursor for 2 s and 100 Pa of each co-reactant for 10 s. optB88-vdW is close kin to rev-vdW-DF2, and RPBE has no dispersion, which can give a molecule a false barrier to landing. The model has only the film's own surface and buries free carbon only where a quantity says so, so it can miss the decomposition that ends a real window. It assumes that by-products never return, so that an uphill cycle can run, that a dose of Si or B limits itself, and that just one layer of a compound film can react in a cycle, and mixes freely. It also assumes that H and a co-reactant's own species don't crowd the precursor's, though in DFT's layers they do. Many windows rest on that, so a note gives rev-vdW-DF2's value with shared crowding where it differs. Each cycle has its own list of steps, whose choice can change a carbon-bearing precursor's growth hundreds of times, and decide whether there is any. A full layer can jam, since a step's products need their whole size in it, which can give a false lack of growth. Growth can be very sensitive to those sizes: making one residue 7% smaller cut one cycle's a hundredfold, and giving fragments that differ only in H their own sizes, in place of one, moved some onsets by over 200 K, in several functionals alike. Growth counts as the film's where it's near its composition, the precursor doesn't go on depositing with its residues, and no one foreign solid stays favoured, with over one atom a nm² of its foreign elements on the face, through all the doses (in unlimited growth, the precursor's) of the last cycle, or of most of the last ones where they swing. One usually is after some dose, so a real film may be impure. Growth doesn't count as self-limited where a longer dose of the precursor, or of a co-reactant with Al or Zn, was found to raise the deposit steeply, to several layers. All four functionals put every checked deposition from a halide, a carbonyl or RuO4 too far uphill, by about half of its enthalpy's mean size, so a lack of growth, or etching, may be false even where they agree. This model missed our pass mark against published processes (70% of each outcome right, and temperatures within 50 K, better than guessing their median and 75% in order). So did an earlier version, whose cases guided its changes. It ran at its own doses, on flat faces, and is fitted to no case, but wasn't built blind to any. Growth counted, self-limited or not, at any temperature that the paper tried, unless one foreign solid stayed favoured. The figures are rev-vdW-DF2's. Its new cases are too few for a pass. Of 6 processes that grew the metal, it grew it in 3, but all of those are just old cases with one more dose. In 6 that grew an oxide or a nitride, it grew no metal, but nothing else either. For 7 precursors, its temperatures of decomposition were a mean 219 K from the published ones (42% of the absolute temperature; +162 K with its sign), or 120 K (23%; +40 K) if their carbon can become graphite, against 85 K for guessing their median. Many of the published ones are only upper bounds, and one is disputed. On the old cases, which are no test of the changes, it grew the metal in 19 of the 24 that did (RPBE in 4, and rev-vdW-DF2 in 2 if every adsorbate crowds every other), and wrongly in 3 of the 11 that didn't. It was off by 78 K (16%; +58 K) in 18 lowest reported temperatures of growth, against 47 K for guessing, and by 267 K (50%; +255 K) in 8 of decomposition, or 126 K (24%; +37 K) with graphite, against 86 K. Temperatures outside 50 to 650 °C count as those ends, and without graphite 9 of the 15 precursors didn't decompose below 650 °C. Most of the processes that grew the metal burn the ligands of Ru, Rh or Ir, and none confirms the model's growth from a chloride, or of a silicide or an aluminide. The model also missed our pass mark on published processes for Co, Cu, Ni, Pt, W and four nitrides, with no silicide or aluminide among them. They were listed beforehand, but the model was then changed after runs on closely related cycles, and a few weren't calculated. In rev-vdW-DF2 it grew the metal in 13 of 15 that did (7 if every adsorbate crowds every other, and 4 in RPBE), though two of those were only a Cu precursor's own decomposition. The count stayed at 13 until more of nitrogen's steps were added, which made it 14, but that came after these results had been seen, so the gain is no test. It grew the metal in just 2 of 12 more that had been set aside as poorer tests. It grew a conducting nitride in 2 of 10 that did, and only from 450 °C. Of 28 that gave an oxide, another nitride or nothing, it wrongly grew the conductor in 11 (4 with that crowding), and nothing in 14. With O₂ or O₃ as the only co-reactant, all 12 processes of Co, Cu, Ni and W really gave oxides, but it gave the metal in 7. It was off by a mean 122 K (23% of the absolute temperature; +89 K with its sign) in 11 lowest reported temperatures of growth, most of all on the nitrides, against 79 K for guessing their median. In 11 temperatures of decomposition, many only bounds and none on Cu or Ni, it was off by 264 K (51%; +264 K), or 135 K (26%; +84 K) with graphite, against 66 K. Those figures count as 650 °C the 2 that didn't grow below that, and the 7 that didn't decompose (1 with graphite)."], "members": [{"member": "Ru(C2H5)Cp(CO)2", "note": "None up to 923 K in rev-vdW-DF2, r²SCAN+rVV10, optB88-vdW and RPBE. The precursor's carbon has no sink in the model's main runs, so any that stays shuts the face, and limits the growth by assumption. A lack of deposition by the precursor alone, or a window's upper end, is therefore no sign that it's stable. In the other limit, if its carbon can also become graphite with no barrier, which may be too easy, the precursor alone first goes on depositing at 375 °C in rev-vdW-DF2. Only bare C atoms and chains become graphite, so any other fragments can jam the face, and delay that by over 100 K."}, {"member": "Ru(C6H6)(chd)", "note": "None up to 923 K in rev-vdW-DF2, r²SCAN+rVV10, optB88-vdW and RPBE. The precursor's carbon has no sink in the model's main runs, so any that stays shuts the face, and limits the growth by assumption. A lack of deposition by the precursor alone, or a window's upper end, is therefore no sign that it's stable. In the other limit, if its carbon can also become graphite with no barrier, which may be too easy, the precursor alone first goes on depositing at 50 °C in rev-vdW-DF2. Only bare C atoms and chains become graphite, so any other fragments can jam the face, and delay that by over 100 K."}, {"member": "Ru(C6H6)(tmm)", "note": "None up to 923 K in rev-vdW-DF2, r²SCAN+rVV10, optB88-vdW and RPBE. The precursor's carbon has no sink in the model's main runs, so any that stays shuts the face, and limits the growth by assumption. A lack of deposition by the precursor alone, or a window's upper end, is therefore no sign that it's stable. In the other limit, if its carbon can also become graphite with no barrier, which may be too easy, the precursor alone first goes on depositing at 275 °C in rev-vdW-DF2. Only bare C atoms and chains become graphite, so any other fragments can jam the face, and delay that by over 100 K."}, {"member": "Ru(CH2CHCH2)2(cod)", "note": "None up to 923 K in rev-vdW-DF2, r²SCAN+rVV10, optB88-vdW and RPBE. The precursor's carbon has no sink in the model's main runs, so any that stays shuts the face, and limits the growth by assumption. A lack of deposition by the precursor alone, or a window's upper end, is therefore no sign that it's stable. In the other limit, if its carbon can also become graphite with no barrier, which may be too easy, the precursor alone first goes on depositing at 350 °C in rev-vdW-DF2. Only bare C atoms and chains become graphite, so any other fragments can jam the face, and delay that by over 100 K."}, {"member": "Ru(CH2CHCHCH2)(CO)3", "note": "None up to 923 K in rev-vdW-DF2, r²SCAN+rVV10, optB88-vdW and RPBE. As the precursor lands, a ligand already lets go of much of its hold on the metal, so its binding includes that, and its first barriers aren't those of the whole molecule. Whether a search finds such a form is partly chance, and can make similar precursors' binding differ by over 2 eV. The precursor's carbon has no sink in the model's main runs, so any that stays shuts the face, and limits the growth by assumption. A lack of deposition by the precursor alone, or a window's upper end, is therefore no sign that it's stable. In the other limit, if its carbon can also become graphite with no barrier, which may be too easy, the precursor alone first goes on depositing at 250 °C in rev-vdW-DF2. Only bare C atoms and chains become graphite, so any other fragments can jam the face, and delay that by over 100 K."}, {"member": "Ru(CH2CHCHCH2)(PhEt)", "note": "None up to 923 K in rev-vdW-DF2, r²SCAN+rVV10, optB88-vdW and RPBE. As the precursor lands, a ligand already lets go of much of its hold on the metal, so its binding includes that, and its first barriers aren't those of the whole molecule. Whether a search finds such a form is partly chance, and can make similar precursors' binding differ by over 2 eV. The precursor's carbon has no sink in the model's main runs, so any that stays shuts the face, and limits the growth by assumption. A lack of deposition by the precursor alone, or a window's upper end, is therefore no sign that it's stable. In the other limit, if its carbon can also become graphite with no barrier, which may be too easy, the precursor alone first goes on depositing at 200 °C in rev-vdW-DF2. Only bare C atoms and chains become graphite, so any other fragments can jam the face, and delay that by over 100 K."}, {"member": "Ru(CH3)Cp(CO)2", "note": "None up to 923 K in rev-vdW-DF2, r²SCAN+rVV10, optB88-vdW and RPBE. The precursor's carbon has no sink in the model's main runs, so any that stays shuts the face, and limits the growth by assumption. A lack of deposition by the precursor alone, or a window's upper end, is therefore no sign that it's stable. In the other limit, if its carbon can also become graphite with no barrier, which may be too easy, the precursor alone first goes on depositing at 400 °C in rev-vdW-DF2. Only bare C atoms and chains become graphite, so any other fragments can jam the face, and delay that by over 100 K."}, {"member": "Ru(CO)5", "note": "Perhaps lower in optB88-vdW and RPBE. The precursor's carbon has no sink in the model's main runs, so any that stays shuts the face, and limits the growth by assumption. A lack of deposition by the precursor alone, or a window's upper end, is therefore no sign that it's stable. In the other limit, if its carbon can also become graphite with no barrier, which may be too easy, the precursor alone first goes on depositing at 75 °C in rev-vdW-DF2. Only bare C atoms and chains become graphite, so any other fragments can jam the face, and delay that by over 100 K. At 200 °C in optB88-vdW the cycles don't settle, but swing, and their mean is given. Such swings need the model's uniform layer, and may not be real.", "rev-vdW-DF2": 348.0}, {"member": "Ru(EtCp)(dmpd)", "note": "None up to 923 K in rev-vdW-DF2, r²SCAN+rVV10, optB88-vdW and RPBE. The precursor's carbon has no sink in the model's main runs, so any that stays shuts the face, and limits the growth by assumption. A lack of deposition by the precursor alone, or a window's upper end, is therefore no sign that it's stable. In the other limit, if its carbon can also become graphite with no barrier, which may be too easy, the precursor alone first goes on depositing at 250 °C in rev-vdW-DF2. Only bare C atoms and chains become graphite, so any other fragments can jam the face, and delay that by over 100 K."}, {"member": "Ru(EtCp)2", "note": "None up to 923 K in rev-vdW-DF2, r²SCAN+rVV10, optB88-vdW and RPBE. The precursor's carbon has no sink in the model's main runs, so any that stays shuts the face, and limits the growth by assumption. A lack of deposition by the precursor alone, or a window's upper end, is therefore no sign that it's stable. In the other limit, if its carbon can also become graphite with no barrier, which may be too easy, the precursor alone first goes on depositing at 250 °C in rev-vdW-DF2. Only bare C atoms and chains become graphite, so any other fragments can jam the face, and delay that by over 100 K."}, {"member": "Ru(Me-amd)2(CO)2", "note": "None up to 923 K in rev-vdW-DF2, r²SCAN+rVV10, optB88-vdW and RPBE. As the precursor lands, a ligand already lets go of much of its hold on the metal, so its binding includes that, and its first barriers aren't those of the whole molecule. Whether a search finds such a form is partly chance, and can make similar precursors' binding differ by over 2 eV. The precursor's carbon has no sink in the model's main runs, so any that stays shuts the face, and limits the growth by assumption. A lack of deposition by the precursor alone, or a window's upper end, is therefore no sign that it's stable. In the other limit, if its carbon can also become graphite with no barrier, which may be too easy, the precursor alone first goes on depositing at 175 °C in rev-vdW-DF2. Only bare C atoms and chains become graphite, so any other fragments can jam the face, and delay that by over 100 K."}, {"member": "Ru(MeCp)2", "note": "None up to 923 K in rev-vdW-DF2, r²SCAN+rVV10, optB88-vdW and RPBE. The precursor's carbon has no sink in the model's main runs, so any that stays shuts the face, and limits the growth by assumption. A lack of deposition by the precursor alone, or a window's upper end, is therefore no sign that it's stable. In the other limit, if its carbon can also become graphite with no barrier, which may be too easy, the precursor alone first goes on depositing at 375 °C in rev-vdW-DF2. Only bare C atoms and chains become graphite, so any other fragments can jam the face, and delay that by over 100 K."}, {"member": "Ru(PF3)5", "note": "None up to 923 K in rev-vdW-DF2, r²SCAN+rVV10, optB88-vdW and RPBE."}, {"member": "Ru(PhEt)(chd)", "note": "None up to 923 K in rev-vdW-DF2, r²SCAN+rVV10, optB88-vdW and RPBE. The cycles already deposit from 873 K in optB88-vdW (solid C), and only the favouring of that solid keeps this from counting. How much of it would form wasn't calculated. The precursor's carbon has no sink in the model's main runs, so any that stays shuts the face, and limits the growth by assumption. A lack of deposition by the precursor alone, or a window's upper end, is therefore no sign that it's stable. In the other limit, if its carbon can also become graphite with no barrier, which may be too easy, the precursor alone first goes on depositing at 225 °C in rev-vdW-DF2. Only bare C atoms and chains become graphite, so any other fragments can jam the face, and delay that by over 100 K."}, {"member": "Ru(acac)2(CO)2", "note": "None up to 923 K in rev-vdW-DF2, r²SCAN+rVV10, optB88-vdW and RPBE. The precursor's carbon has no sink in the model's main runs, so any that stays shuts the face, and limits the growth by assumption. A lack of deposition by the precursor alone, or a window's upper end, is therefore no sign that it's stable. In the other limit, if its carbon can also become graphite with no barrier, which may be too easy, the precursor alone first goes on depositing at 175 °C in rev-vdW-DF2. Only bare C atoms and chains become graphite, so any other fragments can jam the face, and delay that by over 100 K."}, {"member": "Ru(acac)3", "note": "None up to 923 K in rev-vdW-DF2, r²SCAN+rVV10, optB88-vdW and RPBE. The precursor's carbon has no sink in the model's main runs, so any that stays shuts the face, and limits the growth by assumption. A lack of deposition by the precursor alone, or a window's upper end, is therefore no sign that it's stable. In the other limit, if its carbon can also become graphite with no barrier, which may be too easy, the precursor alone first goes on depositing at 175 °C in rev-vdW-DF2. Only bare C atoms and chains become graphite, so any other fragments can jam the face, and delay that by over 100 K."}, {"member": "Ru(chd)(CO)3", "note": "None up to 923 K in rev-vdW-DF2, r²SCAN+rVV10 and optB88-vdW. How much of it would form wasn't calculated. The precursor's carbon has no sink in the model's main runs, so any that stays shuts the face, and limits the growth by assumption. A lack of deposition by the precursor alone, or a window's upper end, is therefore no sign that it's stable. In the other limit, if its carbon can also become graphite with no barrier, which may be too easy, the precursor alone first goes on depositing at 100 °C in rev-vdW-DF2. Only bare C atoms and chains become graphite, so any other fragments can jam the face, and delay that by over 100 K. "}, {"member": "Ru(cod)(CO)3", "note": "None up to 923 K in rev-vdW-DF2, r²SCAN+rVV10, optB88-vdW and RPBE. The precursor's carbon has no sink in the model's main runs, so any that stays shuts the face, and limits the growth by assumption. A lack of deposition by the precursor alone, or a window's upper end, is therefore no sign that it's stable. In the other limit, if its carbon can also become graphite with no barrier, which may be too easy, the precursor alone first goes on depositing at 325 °C in rev-vdW-DF2. Only bare C atoms and chains become graphite, so any other fragments can jam the face, and delay that by over 100 K."}, {"member": "Ru(cymene)(chd)", "note": "None up to 923 K in rev-vdW-DF2, r²SCAN+rVV10, optB88-vdW and RPBE. The precursor's carbon has no sink in the model's main runs, so any that stays shuts the face, and limits the growth by assumption. A lack of deposition by the precursor alone, or a window's upper end, is therefore no sign that it's stable. In the other limit, if its carbon can also become graphite with no barrier, which may be too easy, the precursor alone first goes on depositing at 250 °C in rev-vdW-DF2. Only bare C atoms and chains become graphite, so any other fragments can jam the face, and delay that by over 100 K."}, {"member": "Ru(cymene)(tmm)", "note": "None up to 923 K in rev-vdW-DF2, r²SCAN+rVV10, optB88-vdW and RPBE. The precursor's carbon has no sink in the model's main runs, so any that stays shuts the face, and limits the growth by assumption. A lack of deposition by the precursor alone, or a window's upper end, is therefore no sign that it's stable. In the other limit, if its carbon can also become graphite with no barrier, which may be too easy, the precursor alone first goes on depositing at 250 °C in rev-vdW-DF2. Only bare C atoms and chains become graphite, so any other fragments can jam the face, and delay that by over 100 K."}, {"member": "Ru(dmbd)(CO)3", "note": "None up to 923 K in rev-vdW-DF2, r²SCAN+rVV10, optB88-vdW and RPBE. The precursor's carbon has no sink in the model's main runs, so any that stays shuts the face, and limits the growth by assumption. A lack of deposition by the precursor alone, or a window's upper end, is therefore no sign that it's stable. In the other limit, if its carbon can also become graphite with no barrier, which may be too easy, the precursor alone first goes on depositing at 275 °C in rev-vdW-DF2. Only bare C atoms and chains become graphite, so any other fragments can jam the face, and delay that by over 100 K."}, {"member": "Ru(dmpd)2", "note": "None up to 923 K in rev-vdW-DF2, r²SCAN+rVV10, optB88-vdW and RPBE. The precursor's carbon has no sink in the model's main runs, so any that stays shuts the face, and limits the growth by assumption. A lack of deposition by the precursor alone, or a window's upper end, is therefore no sign that it's stable. In the other limit, if its carbon can also become graphite with no barrier, which may be too easy, the precursor alone first goes on depositing at 200 °C in rev-vdW-DF2. Only bare C atoms and chains become graphite, so any other fragments can jam the face, and delay that by over 100 K."}, {"member": "Ru(hfac)2(CO)2", "note": "None up to 923 K in rev-vdW-DF2, r²SCAN+rVV10, optB88-vdW and RPBE. The precursor's carbon has no sink in the model's main runs, so any that stays shuts the face, and limits the growth by assumption. A lack of deposition by the precursor alone, or a window's upper end, is therefore no sign that it's stable. In the other limit, if its carbon can also become graphite with no barrier, which may be too easy, the precursor alone still stops up to 650 °C in rev-vdW-DF2. Other residues, or fragments that don't reach bare C, can still shut the face, so that is no sign of stability either."}, {"member": "Ru(tmm)(CO)3", "note": "None up to 923 K in rev-vdW-DF2, r²SCAN+rVV10, optB88-vdW and RPBE. The cycles already deposit from 598 K in optB88-vdW (solid C), and only the favouring of that solid keeps this from counting. How much of it would form wasn't calculated. The precursor's carbon has no sink in the model's main runs, so any that stays shuts the face, and limits the growth by assumption. A lack of deposition by the precursor alone, or a window's upper end, is therefore no sign that it's stable. In the other limit, if its carbon can also become graphite with no barrier, which may be too easy, the precursor alone first goes on depositing at 300 °C in rev-vdW-DF2. Only bare C atoms and chains become graphite, so any other fragments can jam the face, and delay that by over 100 K."}, {"member": "Ru3(CO)12", "note": "None up to 923 K in rev-vdW-DF2, r²SCAN+rVV10 and optB88-vdW. Perhaps lower in RPBE. With shared crowding, 348 K. The cycles already deposit from 348 K in rev-vdW-DF2 (solid C), 398 K in r²SCAN+rVV10 (solid C) and 348 K in optB88-vdW (solid C), and only the favouring of that solid keeps this from counting. How much of it would form wasn't calculated. The precursor's carbon has no sink in the model's main runs, so any that stays shuts the face, and limits the growth by assumption. A lack of deposition by the precursor alone, or a window's upper end, is therefore no sign that it's stable. In the other limit, if its carbon can also become graphite with no barrier, which may be too easy, the precursor alone first goes on depositing at 100 °C in rev-vdW-DF2. Only bare C atoms and chains become graphite, so any other fragments can jam the face, and delay that by over 100 K. At 200 to 225 °C in optB88-vdW the cycles don't settle, but swing, and their mean is given. Such swings need the model's uniform layer, and may not be real."}, {"member": "RuCl4", "note": "RuCl3 (which is assumed to be as volatile as RuI3) leaves as fast as its vapour pressure in the model allows at 400 to 600 °C in rev-vdW-DF2; 350 to 600 °C in r²SCAN+rVV10; 425 to 650 °C in optB88-vdW. That rate is an upper bound, and the pressure can be several powers of ten off, so any etching, onset or end of growth there is unsure. Each functional takes free RuCl4 at its own lowest spin, with 0 unpaired electrons in rev-vdW-DF2, but 4 in r²SCAN+rVV10. On the face they all began from rev-vdW-DF2's spin, so one that favours another may bind it too weakly, by up to several tenths of an eV.", "rev-vdW-DF2": 498.0, "r²SCAN+rVV10": 548.0, "optB88-vdW": 498.0, "RPBE": 698.0}, {"member": "RuCp2", "note": "None up to 923 K in rev-vdW-DF2, r²SCAN+rVV10, optB88-vdW and RPBE. The precursor's carbon has no sink in the model's main runs, so any that stays shuts the face, and limits the growth by assumption. A lack of deposition by the precursor alone, or a window's upper end, is therefore no sign that it's stable. In the other limit, if its carbon can also become graphite with no barrier, which may be too easy, the precursor alone first goes on depositing at 375 °C in rev-vdW-DF2. Only bare C atoms and chains become graphite, so any other fragments can jam the face, and delay that by over 100 K."}, {"member": "RuF5", "note": "None up to 923 K in rev-vdW-DF2, r²SCAN+rVV10, optB88-vdW and RPBE. How much of it would form wasn't calculated. RuF4 (which is assumed to be as volatile as RhF4) leaves as fast as its vapour pressure in the model allows at 100 °C in rev-vdW-DF2; 150 to 200 °C in r²SCAN+rVV10; 150 to 200 °C in optB88-vdW. That rate is an upper bound, and the pressure can be several powers of ten off, so any etching, onset or end of growth there is unsure. "}, {"member": "RuH2(PF3)4", "note": "None up to 923 K in rev-vdW-DF2, r²SCAN+rVV10 and RPBE. How much of it would form wasn't calculated. ", "optB88-vdW": 548.0}, {"member": "RuO4", "note": "None up to 923 K in rev-vdW-DF2, r²SCAN+rVV10, optB88-vdW and RPBE. With shared crowding, 848 K. RuO3 leaves as fast as its vapour pressure in the model allows at 425 to 650 °C in rev-vdW-DF2; 625 to 650 °C in r²SCAN+rVV10; 450 to 650 °C in optB88-vdW. That rate is an upper bound, and the pressure can be several powers of ten off, so any etching, onset or end of growth there is unsure. Up to 400 °C the film is etched as RuO3 in only some functionals (375 to 400 °C in RPBE), so that may be their error. At 375 °C that gas's vapour pressure is about 1e-7 Pa in rev-vdW-DF2, 1e-12 Pa in r²SCAN+rVV10, 1e-7 Pa in optB88-vdW and 1e4 Pa in RPBE."}, {"member": "RuOF4", "note": "None up to 923 K in RPBE. The cycles already deposit from 473 K in r²SCAN+rVV10 (solid C) and 448 K in optB88-vdW (solid C), and only the favouring of that solid keeps this from counting. How much of it would form wasn't calculated. At 500 °C rev-vdW-DF2 favours solid RuO2 after RuOF4, by 0.31 eV an atom. The model keeps such atoms on top, for another dose to remove, so a real film may be less pure, or that solid. RuF4 (which is assumed to be as volatile as RhF4) or RuOF3 (which is assumed to be as volatile as MoOF3) leaves as fast as its vapour pressure in the model allows at 100 °C in rev-vdW-DF2; 150 to 200 °C in r²SCAN+rVV10; 150 to 175 °C in optB88-vdW. That rate is an upper bound, and the pressure can be several powers of ten off, so any etching, onset or end of growth there is unsure. At 500 °C in optB88-vdW the cycles don't settle, but swing, and their mean is given. Such swings need the model's uniform layer, and may not be real. Up to 400 °C the film is etched as RuOF3 (which is assumed to be as volatile as MoOF3) in only some functionals (350 to 400 °C in RPBE), so that may be their error.", "rev-vdW-DF2": 773.0, "r²SCAN+rVV10": 873.0, "optB88-vdW": 773.0}, {"member": "[RuCl2(CO)3]2", "note": "The precursor's carbon has no sink in the model's main runs, so any that stays shuts the face, and limits the growth by assumption. A lack of deposition by the precursor alone, or a window's upper end, is therefore no sign that it's stable. In the other limit, if its carbon can also become graphite with no barrier, which may be too easy, the precursor alone first goes on depositing at 300 °C in rev-vdW-DF2. Only bare C atoms and chains become graphite, so any other fragments can jam the face, and delay that by over 100 K. RuCl3 (which is assumed to be as volatile as RuI3) leaves as fast as its vapour pressure in the model allows at 425 to 475 °C in rev-vdW-DF2; 375 to 550 °C in r²SCAN+rVV10; 425 to 525 °C in optB88-vdW. That rate is an upper bound, and the pressure can be several powers of ten off, so any etching, onset or end of growth there is unsure.", "rev-vdW-DF2": 573.0, "r²SCAN+rVV10": 623.0, "optB88-vdW": 573.0, "RPBE": 623.0}]}, {"quantity": "the lowest temperature at which the precursor by itself goes on depositing its metal, or a carbide, nitride, oxide or phosphide of it, in K", "methods_and_checks": ["Our own mean-field simulations of thermal ALD on one face of the film, every 25 °C from 50 to 650 °C, with rate constants from plane-wave DFT: rev-vdW-DF2's structures and vibrations, and each functional's single points. Doses are 10 Pa of the precursor for 2 s and 100 Pa of each co-reactant for 10 s. optB88-vdW is close kin to rev-vdW-DF2, and RPBE has no dispersion, which can give a molecule a false barrier to landing. The model has only the film's own surface and buries free carbon only where a quantity says so, so it can miss the decomposition that ends a real window. It assumes that by-products never return, so that an uphill cycle can run, that a dose of Si or B limits itself, and that just one layer of a compound film can react in a cycle, and mixes freely. It also assumes that H and a co-reactant's own species don't crowd the precursor's, though in DFT's layers they do. Many windows rest on that, so a note gives rev-vdW-DF2's value with shared crowding where it differs. Each cycle has its own list of steps, whose choice can change a carbon-bearing precursor's growth hundreds of times, and decide whether there is any. A full layer can jam, since a step's products need their whole size in it, which can give a false lack of growth. Growth can be very sensitive to those sizes: making one residue 7% smaller cut one cycle's a hundredfold, and giving fragments that differ only in H their own sizes, in place of one, moved some onsets by over 200 K, in several functionals alike. Growth counts as the film's where it's near its composition, the precursor doesn't go on depositing with its residues, and no one foreign solid stays favoured, with over one atom a nm² of its foreign elements on the face, through all the doses (in unlimited growth, the precursor's) of the last cycle, or of most of the last ones where they swing. One usually is after some dose, so a real film may be impure. Growth doesn't count as self-limited where a longer dose of the precursor, or of a co-reactant with Al or Zn, was found to raise the deposit steeply, to several layers. All four functionals put every checked deposition from a halide, a carbonyl or RuO4 too far uphill, by about half of its enthalpy's mean size, so a lack of growth, or etching, may be false even where they agree. This model missed our pass mark against published processes (70% of each outcome right, and temperatures within 50 K, better than guessing their median and 75% in order). So did an earlier version, whose cases guided its changes. It ran at its own doses, on flat faces, and is fitted to no case, but wasn't built blind to any. Growth counted, self-limited or not, at any temperature that the paper tried, unless one foreign solid stayed favoured. The figures are rev-vdW-DF2's. Its new cases are too few for a pass. Of 6 processes that grew the metal, it grew it in 3, but all of those are just old cases with one more dose. In 6 that grew an oxide or a nitride, it grew no metal, but nothing else either. For 7 precursors, its temperatures of decomposition were a mean 219 K from the published ones (42% of the absolute temperature; +162 K with its sign), or 120 K (23%; +40 K) if their carbon can become graphite, against 85 K for guessing their median. Many of the published ones are only upper bounds, and one is disputed. On the old cases, which are no test of the changes, it grew the metal in 19 of the 24 that did (RPBE in 4, and rev-vdW-DF2 in 2 if every adsorbate crowds every other), and wrongly in 3 of the 11 that didn't. It was off by 78 K (16%; +58 K) in 18 lowest reported temperatures of growth, against 47 K for guessing, and by 267 K (50%; +255 K) in 8 of decomposition, or 126 K (24%; +37 K) with graphite, against 86 K. Temperatures outside 50 to 650 °C count as those ends, and without graphite 9 of the 15 precursors didn't decompose below 650 °C. Most of the processes that grew the metal burn the ligands of Ru, Rh or Ir, and none confirms the model's growth from a chloride, or of a silicide or an aluminide. The model also missed our pass mark on published processes for Co, Cu, Ni, Pt, W and four nitrides, with no silicide or aluminide among them. They were listed beforehand, but the model was then changed after runs on closely related cycles, and a few weren't calculated. In rev-vdW-DF2 it grew the metal in 13 of 15 that did (7 if every adsorbate crowds every other, and 4 in RPBE), though two of those were only a Cu precursor's own decomposition. The count stayed at 13 until more of nitrogen's steps were added, which made it 14, but that came after these results had been seen, so the gain is no test. It grew the metal in just 2 of 12 more that had been set aside as poorer tests. It grew a conducting nitride in 2 of 10 that did, and only from 450 °C. Of 28 that gave an oxide, another nitride or nothing, it wrongly grew the conductor in 11 (4 with that crowding), and nothing in 14. With O₂ or O₃ as the only co-reactant, all 12 processes of Co, Cu, Ni and W really gave oxides, but it gave the metal in 7. It was off by a mean 122 K (23% of the absolute temperature; +89 K with its sign) in 11 lowest reported temperatures of growth, most of all on the nitrides, against 79 K for guessing their median. In 11 temperatures of decomposition, many only bounds and none on Cu or Ni, it was off by 264 K (51%; +264 K), or 135 K (26%; +84 K) with graphite, against 66 K. Those figures count as 650 °C the 2 that didn't grow below that, and the 7 that didn't decompose (1 with graphite)."], "members": [{"member": "Ru(C2H5)Cp(CO)2", "note": "No temperature can be given in rev-vdW-DF2, r²SCAN+rVV10, optB88-vdW and RPBE. The precursor's carbon has no sink in the model's main runs, so any that stays shuts the face, and limits the growth by assumption. A lack of deposition by the precursor alone, or a window's upper end, is therefore no sign that it's stable. In the other limit, if its carbon can also become graphite with no barrier, which may be too easy, the precursor alone first goes on depositing at 375 °C in rev-vdW-DF2. Only bare C atoms and chains become graphite, so any other fragments can jam the face, and delay that by over 100 K."}, {"member": "Ru(C6H6)(chd)", "note": "No temperature can be given in RPBE. Perhaps lower in rev-vdW-DF2, r²SCAN+rVV10 and optB88-vdW. The precursor's carbon has no sink in the model's main runs, so any that stays shuts the face, and limits the growth by assumption. A lack of deposition by the precursor alone, or a window's upper end, is therefore no sign that it's stable. In the other limit, if its carbon can also become graphite with no barrier, which may be too easy, the precursor alone first goes on depositing at 50 °C in rev-vdW-DF2. Only bare C atoms and chains become graphite, so any other fragments can jam the face, and delay that by over 100 K."}, {"member": "Ru(C6H6)(tmm)", "note": "No temperature can be given in rev-vdW-DF2, r²SCAN+rVV10, optB88-vdW and RPBE. The precursor's carbon has no sink in the model's main runs, so any that stays shuts the face, and limits the growth by assumption. A lack of deposition by the precursor alone, or a window's upper end, is therefore no sign that it's stable. In the other limit, if its carbon can also become graphite with no barrier, which may be too easy, the precursor alone first goes on depositing at 275 °C in rev-vdW-DF2. Only bare C atoms and chains become graphite, so any other fragments can jam the face, and delay that by over 100 K."}, {"member": "Ru(CH2CHCH2)2(cod)", "note": "No temperature can be given in rev-vdW-DF2, r²SCAN+rVV10, optB88-vdW and RPBE. The precursor's carbon has no sink in the model's main runs, so any that stays shuts the face, and limits the growth by assumption. A lack of deposition by the precursor alone, or a window's upper end, is therefore no sign that it's stable. In the other limit, if its carbon can also become graphite with no barrier, which may be too easy, the precursor alone first goes on depositing at 350 °C in rev-vdW-DF2. Only bare C atoms and chains become graphite, so any other fragments can jam the face, and delay that by over 100 K."}, {"member": "Ru(CH2CHCHCH2)(CO)3", "note": "No temperature can be given in r²SCAN+rVV10 and RPBE. With shared crowding, 873 K. As the precursor lands, a ligand already lets go of much of its hold on the metal, so its binding includes that, and its first barriers aren't those of the whole molecule. Whether a search finds such a form is partly chance, and can make similar precursors' binding differ by over 2 eV. The precursor's carbon has no sink in the model's main runs, so any that stays shuts the face, and limits the growth by assumption. A lack of deposition by the precursor alone, or a window's upper end, is therefore no sign that it's stable. In the other limit, if its carbon can also become graphite with no barrier, which may be too easy, the precursor alone first goes on depositing at 250 °C in rev-vdW-DF2. Only bare C atoms and chains become graphite, so any other fragments can jam the face, and delay that by over 100 K.", "rev-vdW-DF2": 898.0, "optB88-vdW": 848.0}, {"member": "Ru(CH2CHCHCH2)(PhEt)", "note": "No temperature can be given in rev-vdW-DF2, r²SCAN+rVV10, optB88-vdW and RPBE. As the precursor lands, a ligand already lets go of much of its hold on the metal, so its binding includes that, and its first barriers aren't those of the whole molecule. Whether a search finds such a form is partly chance, and can make similar precursors' binding differ by over 2 eV. The precursor's carbon has no sink in the model's main runs, so any that stays shuts the face, and limits the growth by assumption. A lack of deposition by the precursor alone, or a window's upper end, is therefore no sign that it's stable. In the other limit, if its carbon can also become graphite with no barrier, which may be too easy, the precursor alone first goes on depositing at 200 °C in rev-vdW-DF2. Only bare C atoms and chains become graphite, so any other fragments can jam the face, and delay that by over 100 K."}, {"member": "Ru(CH3)Cp(CO)2", "note": "No temperature can be given in rev-vdW-DF2, r²SCAN+rVV10, optB88-vdW and RPBE. The precursor's carbon has no sink in the model's main runs, so any that stays shuts the face, and limits the growth by assumption. A lack of deposition by the precursor alone, or a window's upper end, is therefore no sign that it's stable. In the other limit, if its carbon can also become graphite with no barrier, which may be too easy, the precursor alone first goes on depositing at 400 °C in rev-vdW-DF2. Only bare C atoms and chains become graphite, so any other fragments can jam the face, and delay that by over 100 K."}, {"member": "Ru(CO)5", "note": "Perhaps lower in optB88-vdW and RPBE. The precursor's carbon has no sink in the model's main runs, so any that stays shuts the face, and limits the growth by assumption. A lack of deposition by the precursor alone, or a window's upper end, is therefore no sign that it's stable. In the other limit, if its carbon can also become graphite with no barrier, which may be too easy, the precursor alone first goes on depositing at 75 °C in rev-vdW-DF2. Only bare C atoms and chains become graphite, so any other fragments can jam the face, and delay that by over 100 K.", "rev-vdW-DF2": 348.0, "r²SCAN+rVV10": 398.0}, {"member": "Ru(EtCp)(dmpd)", "note": "No temperature can be given in rev-vdW-DF2, r²SCAN+rVV10, optB88-vdW and RPBE. The precursor's carbon has no sink in the model's main runs, so any that stays shuts the face, and limits the growth by assumption. A lack of deposition by the precursor alone, or a window's upper end, is therefore no sign that it's stable. In the other limit, if its carbon can also become graphite with no barrier, which may be too easy, the precursor alone first goes on depositing at 250 °C in rev-vdW-DF2. Only bare C atoms and chains become graphite, so any other fragments can jam the face, and delay that by over 100 K."}, {"member": "Ru(EtCp)2", "note": "No temperature can be given in rev-vdW-DF2, r²SCAN+rVV10, optB88-vdW and RPBE. The precursor's carbon has no sink in the model's main runs, so any that stays shuts the face, and limits the growth by assumption. A lack of deposition by the precursor alone, or a window's upper end, is therefore no sign that it's stable. In the other limit, if its carbon can also become graphite with no barrier, which may be too easy, the precursor alone first goes on depositing at 250 °C in rev-vdW-DF2. Only bare C atoms and chains become graphite, so any other fragments can jam the face, and delay that by over 100 K."}, {"member": "Ru(Me-amd)2(CO)2", "note": "No temperature can be given in rev-vdW-DF2, r²SCAN+rVV10, optB88-vdW and RPBE. As the precursor lands, a ligand already lets go of much of its hold on the metal, so its binding includes that, and its first barriers aren't those of the whole molecule. Whether a search finds such a form is partly chance, and can make similar precursors' binding differ by over 2 eV. The precursor's carbon has no sink in the model's main runs, so any that stays shuts the face, and limits the growth by assumption. A lack of deposition by the precursor alone, or a window's upper end, is therefore no sign that it's stable. In the other limit, if its carbon can also become graphite with no barrier, which may be too easy, the precursor alone first goes on depositing at 175 °C in rev-vdW-DF2. Only bare C atoms and chains become graphite, so any other fragments can jam the face, and delay that by over 100 K."}, {"member": "Ru(MeCp)2", "note": "No temperature can be given in rev-vdW-DF2, r²SCAN+rVV10, optB88-vdW and RPBE. The precursor's carbon has no sink in the model's main runs, so any that stays shuts the face, and limits the growth by assumption. A lack of deposition by the precursor alone, or a window's upper end, is therefore no sign that it's stable. In the other limit, if its carbon can also become graphite with no barrier, which may be too easy, the precursor alone first goes on depositing at 375 °C in rev-vdW-DF2. Only bare C atoms and chains become graphite, so any other fragments can jam the face, and delay that by over 100 K."}, {"member": "Ru(PF3)5", "note": "None up to 923 K in rev-vdW-DF2 and RPBE.", "r²SCAN+rVV10": 748.0, "optB88-vdW": 648.0}, {"member": "Ru(PhEt)(chd)", "note": "No temperature can be given in rev-vdW-DF2, r²SCAN+rVV10 and RPBE. The precursor's carbon has no sink in the model's main runs, so any that stays shuts the face, and limits the growth by assumption. A lack of deposition by the precursor alone, or a window's upper end, is therefore no sign that it's stable. In the other limit, if its carbon can also become graphite with no barrier, which may be too easy, the precursor alone first goes on depositing at 225 °C in rev-vdW-DF2. Only bare C atoms and chains become graphite, so any other fragments can jam the face, and delay that by over 100 K.", "optB88-vdW": 773.0}, {"member": "Ru(acac)2(CO)2", "note": "No temperature can be given in rev-vdW-DF2, r²SCAN+rVV10, optB88-vdW and RPBE. The precursor's carbon has no sink in the model's main runs, so any that stays shuts the face, and limits the growth by assumption. A lack of deposition by the precursor alone, or a window's upper end, is therefore no sign that it's stable. In the other limit, if its carbon can also become graphite with no barrier, which may be too easy, the precursor alone first goes on depositing at 175 °C in rev-vdW-DF2. Only bare C atoms and chains become graphite, so any other fragments can jam the face, and delay that by over 100 K."}, {"member": "Ru(acac)3", "note": "No temperature can be given in rev-vdW-DF2, r²SCAN+rVV10, optB88-vdW and RPBE. The precursor's carbon has no sink in the model's main runs, so any that stays shuts the face, and limits the growth by assumption. A lack of deposition by the precursor alone, or a window's upper end, is therefore no sign that it's stable. In the other limit, if its carbon can also become graphite with no barrier, which may be too easy, the precursor alone first goes on depositing at 175 °C in rev-vdW-DF2. Only bare C atoms and chains become graphite, so any other fragments can jam the face, and delay that by over 100 K."}, {"member": "Ru(chd)(CO)3", "note": "The precursor's carbon has no sink in the model's main runs, so any that stays shuts the face, and limits the growth by assumption. A lack of deposition by the precursor alone, or a window's upper end, is therefore no sign that it's stable. In the other limit, if its carbon can also become graphite with no barrier, which may be too easy, the precursor alone first goes on depositing at 100 °C in rev-vdW-DF2. Only bare C atoms and chains become graphite, so any other fragments can jam the face, and delay that by over 100 K.", "optB88-vdW": 348.0}, {"member": "Ru(cod)(CO)3", "note": "No temperature can be given in rev-vdW-DF2, r²SCAN+rVV10 and RPBE. The precursor's carbon has no sink in the model's main runs, so any that stays shuts the face, and limits the growth by assumption. A lack of deposition by the precursor alone, or a window's upper end, is therefore no sign that it's stable. In the other limit, if its carbon can also become graphite with no barrier, which may be too easy, the precursor alone first goes on depositing at 325 °C in rev-vdW-DF2. Only bare C atoms and chains become graphite, so any other fragments can jam the face, and delay that by over 100 K.", "optB88-vdW": 923.0}, {"member": "Ru(cymene)(chd)", "note": "No temperature can be given in rev-vdW-DF2, r²SCAN+rVV10, optB88-vdW and RPBE. The precursor's carbon has no sink in the model's main runs, so any that stays shuts the face, and limits the growth by assumption. A lack of deposition by the precursor alone, or a window's upper end, is therefore no sign that it's stable. In the other limit, if its carbon can also become graphite with no barrier, which may be too easy, the precursor alone first goes on depositing at 250 °C in rev-vdW-DF2. Only bare C atoms and chains become graphite, so any other fragments can jam the face, and delay that by over 100 K."}, {"member": "Ru(cymene)(tmm)", "note": "No temperature can be given in rev-vdW-DF2, r²SCAN+rVV10, optB88-vdW and RPBE. The precursor's carbon has no sink in the model's main runs, so any that stays shuts the face, and limits the growth by assumption. A lack of deposition by the precursor alone, or a window's upper end, is therefore no sign that it's stable. In the other limit, if its carbon can also become graphite with no barrier, which may be too easy, the precursor alone first goes on depositing at 250 °C in rev-vdW-DF2. Only bare C atoms and chains become graphite, so any other fragments can jam the face, and delay that by over 100 K."}, {"member": "Ru(dmbd)(CO)3", "note": "No temperature can be given in RPBE. With shared crowding, 673 K. The precursor's carbon has no sink in the model's main runs, so any that stays shuts the face, and limits the growth by assumption. A lack of deposition by the precursor alone, or a window's upper end, is therefore no sign that it's stable. In the other limit, if its carbon can also become graphite with no barrier, which may be too easy, the precursor alone first goes on depositing at 275 °C in rev-vdW-DF2. Only bare C atoms and chains become graphite, so any other fragments can jam the face, and delay that by over 100 K.", "rev-vdW-DF2": 698.0, "r²SCAN+rVV10": 723.0, "optB88-vdW": 673.0}, {"member": "Ru(dmpd)2", "note": "No temperature can be given in rev-vdW-DF2, r²SCAN+rVV10, optB88-vdW and RPBE. The precursor's carbon has no sink in the model's main runs, so any that stays shuts the face, and limits the growth by assumption. A lack of deposition by the precursor alone, or a window's upper end, is therefore no sign that it's stable. In the other limit, if its carbon can also become graphite with no barrier, which may be too easy, the precursor alone first goes on depositing at 200 °C in rev-vdW-DF2. Only bare C atoms and chains become graphite, so any other fragments can jam the face, and delay that by over 100 K."}, {"member": "Ru(hfac)2(CO)2", "note": "No temperature can be given in rev-vdW-DF2, r²SCAN+rVV10, optB88-vdW and RPBE. The precursor's carbon has no sink in the model's main runs, so any that stays shuts the face, and limits the growth by assumption. A lack of deposition by the precursor alone, or a window's upper end, is therefore no sign that it's stable. In the other limit, if its carbon can also become graphite with no barrier, which may be too easy, the precursor alone still stops up to 650 °C in rev-vdW-DF2. Other residues, or fragments that don't reach bare C, can still shut the face, so that is no sign of stability either."}, {"member": "Ru(tmm)(CO)3", "note": "No temperature can be given in RPBE. With shared crowding, 598 K. The precursor's carbon has no sink in the model's main runs, so any that stays shuts the face, and limits the growth by assumption. A lack of deposition by the precursor alone, or a window's upper end, is therefore no sign that it's stable. In the other limit, if its carbon can also become graphite with no barrier, which may be too easy, the precursor alone first goes on depositing at 300 °C in rev-vdW-DF2. Only bare C atoms and chains become graphite, so any other fragments can jam the face, and delay that by over 100 K.", "rev-vdW-DF2": 623.0, "r²SCAN+rVV10": 648.0, "optB88-vdW": 598.0}, {"member": "Ru3(CO)12", "note": "Perhaps lower in RPBE. The precursor's carbon has no sink in the model's main runs, so any that stays shuts the face, and limits the growth by assumption. A lack of deposition by the precursor alone, or a window's upper end, is therefore no sign that it's stable. In the other limit, if its carbon can also become graphite with no barrier, which may be too easy, the precursor alone first goes on depositing at 100 °C in rev-vdW-DF2. Only bare C atoms and chains become graphite, so any other fragments can jam the face, and delay that by over 100 K.", "r²SCAN+rVV10": 398.0, "optB88-vdW": 348.0}, {"member": "RuCl4", "note": "RuCl3 (which is assumed to be as volatile as RuI3) leaves as fast as its vapour pressure in the model allows at 400 to 575 °C in rev-vdW-DF2; 350 to 600 °C in r²SCAN+rVV10; 425 to 625 °C in optB88-vdW. That rate is an upper bound, and the pressure can be several powers of ten off, so any etching, onset or end of growth there is unsure. Each functional takes free RuCl4 at its own lowest spin, with 0 unpaired electrons in rev-vdW-DF2, but 4 in r²SCAN+rVV10. On the face they all began from rev-vdW-DF2's spin, so one that favours another may bind it too weakly, by up to several tenths of an eV.", "rev-vdW-DF2": 498.0, "r²SCAN+rVV10": 573.0, "optB88-vdW": 498.0, "RPBE": 698.0}, {"member": "RuCp2", "note": "No temperature can be given in rev-vdW-DF2, r²SCAN+rVV10, optB88-vdW and RPBE. The precursor's carbon has no sink in the model's main runs, so any that stays shuts the face, and limits the growth by assumption. A lack of deposition by the precursor alone, or a window's upper end, is therefore no sign that it's stable. In the other limit, if its carbon can also become graphite with no barrier, which may be too easy, the precursor alone first goes on depositing at 375 °C in rev-vdW-DF2. Only bare C atoms and chains become graphite, so any other fragments can jam the face, and delay that by over 100 K."}, {"member": "RuF5", "note": "None up to 923 K in rev-vdW-DF2, r²SCAN+rVV10, optB88-vdW and RPBE. RuF4 (which is assumed to be as volatile as RhF4) leaves as fast as its vapour pressure in the model allows at 150 °C in optB88-vdW. That rate is an upper bound, and the pressure can be several powers of ten off, so any etching, onset or end of growth there is unsure."}, {"member": "RuH2(PF3)4", "note": "None up to 923 K in RPBE. Perhaps lower in rev-vdW-DF2, r²SCAN+rVV10 and optB88-vdW."}, {"member": "RuO4", "note": "None up to 923 K in rev-vdW-DF2 and RPBE. RuO3 leaves as fast as its vapour pressure in the model allows at 425 to 650 °C in rev-vdW-DF2; 625 to 650 °C in r²SCAN+rVV10; 450 to 650 °C in optB88-vdW. That rate is an upper bound, and the pressure can be several powers of ten off, so any etching, onset or end of growth there is unsure.", "r²SCAN+rVV10": 823.0, "optB88-vdW": 898.0}, {"member": "RuOF4", "note": "None up to 923 K in rev-vdW-DF2, r²SCAN+rVV10, optB88-vdW and RPBE. RuF4 (which is assumed to be as volatile as RhF4) leaves as fast as its vapour pressure in the model allows at 100 °C in rev-vdW-DF2; 175 °C in r²SCAN+rVV10. That rate is an upper bound, and the pressure can be several powers of ten off, so any etching, onset or end of growth there is unsure."}, {"member": "[RuCl2(CO)3]2", "note": "The precursor's carbon has no sink in the model's main runs, so any that stays shuts the face, and limits the growth by assumption. A lack of deposition by the precursor alone, or a window's upper end, is therefore no sign that it's stable. In the other limit, if its carbon can also become graphite with no barrier, which may be too easy, the precursor alone first goes on depositing at 300 °C in rev-vdW-DF2. Only bare C atoms and chains become graphite, so any other fragments can jam the face, and delay that by over 100 K. RuCl3 (which is assumed to be as volatile as RuI3) leaves as fast as its vapour pressure in the model allows at 425 to 475 °C in rev-vdW-DF2; 375 to 550 °C in r²SCAN+rVV10; 425 to 525 °C in optB88-vdW. That rate is an upper bound, and the pressure can be several powers of ten off, so any etching, onset or end of growth there is unsure.", "rev-vdW-DF2": 573.0, "r²SCAN+rVV10": 623.0, "optB88-vdW": 598.0, "RPBE": 623.0}]}, {"quantity": "the lowest temperature at which one dose of the precursor by itself leaves a C atom a nm² in broken ligands, in K", "methods_and_checks": ["Our own mean-field simulations of thermal ALD on one face of the film, every 25 °C from 50 to 650 °C, with rate constants from plane-wave DFT: rev-vdW-DF2's structures and vibrations, and each functional's single points. Doses are 10 Pa of the precursor for 2 s and 100 Pa of each co-reactant for 10 s. optB88-vdW is close kin to rev-vdW-DF2, and RPBE has no dispersion, which can give a molecule a false barrier to landing. The model has only the film's own surface and buries free carbon only where a quantity says so, so it can miss the decomposition that ends a real window. It assumes that by-products never return, so that an uphill cycle can run, that a dose of Si or B limits itself, and that just one layer of a compound film can react in a cycle, and mixes freely. It also assumes that H and a co-reactant's own species don't crowd the precursor's, though in DFT's layers they do. Many windows rest on that, so a note gives rev-vdW-DF2's value with shared crowding where it differs. Each cycle has its own list of steps, whose choice can change a carbon-bearing precursor's growth hundreds of times, and decide whether there is any. A full layer can jam, since a step's products need their whole size in it, which can give a false lack of growth. Growth can be very sensitive to those sizes: making one residue 7% smaller cut one cycle's a hundredfold, and giving fragments that differ only in H their own sizes, in place of one, moved some onsets by over 200 K, in several functionals alike. Growth counts as the film's where it's near its composition, the precursor doesn't go on depositing with its residues, and no one foreign solid stays favoured, with over one atom a nm² of its foreign elements on the face, through all the doses (in unlimited growth, the precursor's) of the last cycle, or of most of the last ones where they swing. One usually is after some dose, so a real film may be impure. Growth doesn't count as self-limited where a longer dose of the precursor, or of a co-reactant with Al or Zn, was found to raise the deposit steeply, to several layers. All four functionals put every checked deposition from a halide, a carbonyl or RuO4 too far uphill, by about half of its enthalpy's mean size, so a lack of growth, or etching, may be false even where they agree. This model missed our pass mark against published processes (70% of each outcome right, and temperatures within 50 K, better than guessing their median and 75% in order). So did an earlier version, whose cases guided its changes. It ran at its own doses, on flat faces, and is fitted to no case, but wasn't built blind to any. Growth counted, self-limited or not, at any temperature that the paper tried, unless one foreign solid stayed favoured. The figures are rev-vdW-DF2's. Its new cases are too few for a pass. Of 6 processes that grew the metal, it grew it in 3, but all of those are just old cases with one more dose. In 6 that grew an oxide or a nitride, it grew no metal, but nothing else either. For 7 precursors, its temperatures of decomposition were a mean 219 K from the published ones (42% of the absolute temperature; +162 K with its sign), or 120 K (23%; +40 K) if their carbon can become graphite, against 85 K for guessing their median. Many of the published ones are only upper bounds, and one is disputed. On the old cases, which are no test of the changes, it grew the metal in 19 of the 24 that did (RPBE in 4, and rev-vdW-DF2 in 2 if every adsorbate crowds every other), and wrongly in 3 of the 11 that didn't. It was off by 78 K (16%; +58 K) in 18 lowest reported temperatures of growth, against 47 K for guessing, and by 267 K (50%; +255 K) in 8 of decomposition, or 126 K (24%; +37 K) with graphite, against 86 K. Temperatures outside 50 to 650 °C count as those ends, and without graphite 9 of the 15 precursors didn't decompose below 650 °C. Most of the processes that grew the metal burn the ligands of Ru, Rh or Ir, and none confirms the model's growth from a chloride, or of a silicide or an aluminide. The model also missed our pass mark on published processes for Co, Cu, Ni, Pt, W and four nitrides, with no silicide or aluminide among them. They were listed beforehand, but the model was then changed after runs on closely related cycles, and a few weren't calculated. In rev-vdW-DF2 it grew the metal in 13 of 15 that did (7 if every adsorbate crowds every other, and 4 in RPBE), though two of those were only a Cu precursor's own decomposition. The count stayed at 13 until more of nitrogen's steps were added, which made it 14, but that came after these results had been seen, so the gain is no test. It grew the metal in just 2 of 12 more that had been set aside as poorer tests. It grew a conducting nitride in 2 of 10 that did, and only from 450 °C. Of 28 that gave an oxide, another nitride or nothing, it wrongly grew the conductor in 11 (4 with that crowding), and nothing in 14. With O₂ or O₃ as the only co-reactant, all 12 processes of Co, Cu, Ni and W really gave oxides, but it gave the metal in 7. It was off by a mean 122 K (23% of the absolute temperature; +89 K with its sign) in 11 lowest reported temperatures of growth, most of all on the nitrides, against 79 K for guessing their median. In 11 temperatures of decomposition, many only bounds and none on Cu or Ni, it was off by 264 K (51%; +264 K), or 135 K (26%; +84 K) with graphite, against 66 K. Those figures count as 650 °C the 2 that didn't grow below that, and the 7 that didn't decompose (1 with graphite)."], "members": [{"member": "Ru(C2H5)Cp(CO)2", "note": "Perhaps lower in rev-vdW-DF2, r²SCAN+rVV10, optB88-vdW and RPBE. The precursor's carbon has no sink in the model's main runs, so any that stays shuts the face, and limits the growth by assumption. A lack of deposition by the precursor alone, or a window's upper end, is therefore no sign that it's stable. In the other limit, if its carbon can also become graphite with no barrier, which may be too easy, the precursor alone first goes on depositing at 375 °C in rev-vdW-DF2. Only bare C atoms and chains become graphite, so any other fragments can jam the face, and delay that by over 100 K."}, {"member": "Ru(C6H6)(chd)", "note": "None up to 923 K in RPBE. Perhaps lower in rev-vdW-DF2, r²SCAN+rVV10 and optB88-vdW. The precursor's carbon has no sink in the model's main runs, so any that stays shuts the face, and limits the growth by assumption. A lack of deposition by the precursor alone, or a window's upper end, is therefore no sign that it's stable. In the other limit, if its carbon can also become graphite with no barrier, which may be too easy, the precursor alone first goes on depositing at 50 °C in rev-vdW-DF2. Only bare C atoms and chains become graphite, so any other fragments can jam the face, and delay that by over 100 K."}, {"member": "Ru(C6H6)(tmm)", "note": "None up to 923 K in RPBE. Perhaps lower in rev-vdW-DF2, r²SCAN+rVV10 and optB88-vdW. The precursor's carbon has no sink in the model's main runs, so any that stays shuts the face, and limits the growth by assumption. A lack of deposition by the precursor alone, or a window's upper end, is therefore no sign that it's stable. In the other limit, if its carbon can also become graphite with no barrier, which may be too easy, the precursor alone first goes on depositing at 275 °C in rev-vdW-DF2. Only bare C atoms and chains become graphite, so any other fragments can jam the face, and delay that by over 100 K."}, {"member": "Ru(CH2CHCH2)2(cod)", "note": "None up to 923 K in RPBE. Perhaps lower in rev-vdW-DF2, r²SCAN+rVV10 and optB88-vdW. The precursor's carbon has no sink in the model's main runs, so any that stays shuts the face, and limits the growth by assumption. A lack of deposition by the precursor alone, or a window's upper end, is therefore no sign that it's stable. In the other limit, if its carbon can also become graphite with no barrier, which may be too easy, the precursor alone first goes on depositing at 350 °C in rev-vdW-DF2. Only bare C atoms and chains become graphite, so any other fragments can jam the face, and delay that by over 100 K."}, {"member": "Ru(CH2CHCHCH2)(CO)3", "note": "Perhaps lower in rev-vdW-DF2, r²SCAN+rVV10, optB88-vdW and RPBE. As the precursor lands, a ligand already lets go of much of its hold on the metal, so its binding includes that, and its first barriers aren't those of the whole molecule. Whether a search finds such a form is partly chance, and can make similar precursors' binding differ by over 2 eV. The precursor's carbon has no sink in the model's main runs, so any that stays shuts the face, and limits the growth by assumption. A lack of deposition by the precursor alone, or a window's upper end, is therefore no sign that it's stable. In the other limit, if its carbon can also become graphite with no barrier, which may be too easy, the precursor alone first goes on depositing at 250 °C in rev-vdW-DF2. Only bare C atoms and chains become graphite, so any other fragments can jam the face, and delay that by over 100 K."}, {"member": "Ru(CH2CHCHCH2)(PhEt)", "note": "Perhaps lower in rev-vdW-DF2, r²SCAN+rVV10, optB88-vdW and RPBE. As the precursor lands, a ligand already lets go of much of its hold on the metal, so its binding includes that, and its first barriers aren't those of the whole molecule. Whether a search finds such a form is partly chance, and can make similar precursors' binding differ by over 2 eV. The precursor's carbon has no sink in the model's main runs, so any that stays shuts the face, and limits the growth by assumption. A lack of deposition by the precursor alone, or a window's upper end, is therefore no sign that it's stable. In the other limit, if its carbon can also become graphite with no barrier, which may be too easy, the precursor alone first goes on depositing at 200 °C in rev-vdW-DF2. Only bare C atoms and chains become graphite, so any other fragments can jam the face, and delay that by over 100 K."}, {"member": "Ru(CH3)Cp(CO)2", "note": "Perhaps lower in rev-vdW-DF2, r²SCAN+rVV10, optB88-vdW and RPBE. The precursor's carbon has no sink in the model's main runs, so any that stays shuts the face, and limits the growth by assumption. A lack of deposition by the precursor alone, or a window's upper end, is therefore no sign that it's stable. In the other limit, if its carbon can also become graphite with no barrier, which may be too easy, the precursor alone first goes on depositing at 400 °C in rev-vdW-DF2. Only bare C atoms and chains become graphite, so any other fragments can jam the face, and delay that by over 100 K."}, {"member": "Ru(CO)5", "note": "None up to 923 K in RPBE. The precursor's carbon has no sink in the model's main runs, so any that stays shuts the face, and limits the growth by assumption. A lack of deposition by the precursor alone, or a window's upper end, is therefore no sign that it's stable. In the other limit, if its carbon can also become graphite with no barrier, which may be too easy, the precursor alone first goes on depositing at 75 °C in rev-vdW-DF2. Only bare C atoms and chains become graphite, so any other fragments can jam the face, and delay that by over 100 K.", "rev-vdW-DF2": 848.0, "r²SCAN+rVV10": 898.0, "optB88-vdW": 848.0}, {"member": "Ru(EtCp)(dmpd)", "note": "None up to 923 K in RPBE. Perhaps lower in rev-vdW-DF2, r²SCAN+rVV10 and optB88-vdW. The precursor's carbon has no sink in the model's main runs, so any that stays shuts the face, and limits the growth by assumption. A lack of deposition by the precursor alone, or a window's upper end, is therefore no sign that it's stable. In the other limit, if its carbon can also become graphite with no barrier, which may be too easy, the precursor alone first goes on depositing at 250 °C in rev-vdW-DF2. Only bare C atoms and chains become graphite, so any other fragments can jam the face, and delay that by over 100 K."}, {"member": "Ru(EtCp)2", "note": "None up to 923 K in RPBE. Perhaps lower in rev-vdW-DF2, r²SCAN+rVV10 and optB88-vdW. The precursor's carbon has no sink in the model's main runs, so any that stays shuts the face, and limits the growth by assumption. A lack of deposition by the precursor alone, or a window's upper end, is therefore no sign that it's stable. In the other limit, if its carbon can also become graphite with no barrier, which may be too easy, the precursor alone first goes on depositing at 250 °C in rev-vdW-DF2. Only bare C atoms and chains become graphite, so any other fragments can jam the face, and delay that by over 100 K."}, {"member": "Ru(Me-amd)2(CO)2", "note": "Perhaps lower in rev-vdW-DF2, r²SCAN+rVV10, optB88-vdW and RPBE. As the precursor lands, a ligand already lets go of much of its hold on the metal, so its binding includes that, and its first barriers aren't those of the whole molecule. Whether a search finds such a form is partly chance, and can make similar precursors' binding differ by over 2 eV. The precursor's carbon has no sink in the model's main runs, so any that stays shuts the face, and limits the growth by assumption. A lack of deposition by the precursor alone, or a window's upper end, is therefore no sign that it's stable. In the other limit, if its carbon can also become graphite with no barrier, which may be too easy, the precursor alone first goes on depositing at 175 °C in rev-vdW-DF2. Only bare C atoms and chains become graphite, so any other fragments can jam the face, and delay that by over 100 K."}, {"member": "Ru(MeCp)2", "note": "None up to 923 K in RPBE. Perhaps lower in rev-vdW-DF2, r²SCAN+rVV10 and optB88-vdW. The precursor's carbon has no sink in the model's main runs, so any that stays shuts the face, and limits the growth by assumption. A lack of deposition by the precursor alone, or a window's upper end, is therefore no sign that it's stable. In the other limit, if its carbon can also become graphite with no barrier, which may be too easy, the precursor alone first goes on depositing at 375 °C in rev-vdW-DF2. Only bare C atoms and chains become graphite, so any other fragments can jam the face, and delay that by over 100 K."}, {"member": "Ru(PhEt)(chd)", "note": "None up to 923 K in RPBE. Perhaps lower in rev-vdW-DF2, r²SCAN+rVV10 and optB88-vdW. The precursor's carbon has no sink in the model's main runs, so any that stays shuts the face, and limits the growth by assumption. A lack of deposition by the precursor alone, or a window's upper end, is therefore no sign that it's stable. In the other limit, if its carbon can also become graphite with no barrier, which may be too easy, the precursor alone first goes on depositing at 225 °C in rev-vdW-DF2. Only bare C atoms and chains become graphite, so any other fragments can jam the face, and delay that by over 100 K."}, {"member": "Ru(acac)2(CO)2", "note": "None up to 923 K in RPBE. Perhaps lower in rev-vdW-DF2, r²SCAN+rVV10 and optB88-vdW. The precursor's carbon has no sink in the model's main runs, so any that stays shuts the face, and limits the growth by assumption. A lack of deposition by the precursor alone, or a window's upper end, is therefore no sign that it's stable. In the other limit, if its carbon can also become graphite with no barrier, which may be too easy, the precursor alone first goes on depositing at 175 °C in rev-vdW-DF2. Only bare C atoms and chains become graphite, so any other fragments can jam the face, and delay that by over 100 K."}, {"member": "Ru(acac)3", "note": "None up to 923 K in RPBE. Perhaps lower in rev-vdW-DF2, r²SCAN+rVV10 and optB88-vdW. The precursor's carbon has no sink in the model's main runs, so any that stays shuts the face, and limits the growth by assumption. A lack of deposition by the precursor alone, or a window's upper end, is therefore no sign that it's stable. In the other limit, if its carbon can also become graphite with no barrier, which may be too easy, the precursor alone first goes on depositing at 175 °C in rev-vdW-DF2. Only bare C atoms and chains become graphite, so any other fragments can jam the face, and delay that by over 100 K."}, {"member": "Ru(chd)(CO)3", "note": "With shared crowding, 623 K. The precursor's carbon has no sink in the model's main runs, so any that stays shuts the face, and limits the growth by assumption. A lack of deposition by the precursor alone, or a window's upper end, is therefore no sign that it's stable. In the other limit, if its carbon can also become graphite with no barrier, which may be too easy, the precursor alone first goes on depositing at 100 °C in rev-vdW-DF2. Only bare C atoms and chains become graphite, so any other fragments can jam the face, and delay that by over 100 K.", "rev-vdW-DF2": 598.0, "r²SCAN+rVV10": 623.0, "optB88-vdW": 573.0}, {"member": "Ru(cod)(CO)3", "note": "Perhaps lower in rev-vdW-DF2, r²SCAN+rVV10, optB88-vdW and RPBE. The precursor's carbon has no sink in the model's main runs, so any that stays shuts the face, and limits the growth by assumption. A lack of deposition by the precursor alone, or a window's upper end, is therefore no sign that it's stable. In the other limit, if its carbon can also become graphite with no barrier, which may be too easy, the precursor alone first goes on depositing at 325 °C in rev-vdW-DF2. Only bare C atoms and chains become graphite, so any other fragments can jam the face, and delay that by over 100 K."}, {"member": "Ru(cymene)(chd)", "note": "None up to 923 K in RPBE. Perhaps lower in rev-vdW-DF2, r²SCAN+rVV10 and optB88-vdW. The precursor's carbon has no sink in the model's main runs, so any that stays shuts the face, and limits the growth by assumption. A lack of deposition by the precursor alone, or a window's upper end, is therefore no sign that it's stable. In the other limit, if its carbon can also become graphite with no barrier, which may be too easy, the precursor alone first goes on depositing at 250 °C in rev-vdW-DF2. Only bare C atoms and chains become graphite, so any other fragments can jam the face, and delay that by over 100 K."}, {"member": "Ru(cymene)(tmm)", "note": "None up to 923 K in RPBE. Perhaps lower in rev-vdW-DF2, r²SCAN+rVV10 and optB88-vdW. The precursor's carbon has no sink in the model's main runs, so any that stays shuts the face, and limits the growth by assumption. A lack of deposition by the precursor alone, or a window's upper end, is therefore no sign that it's stable. In the other limit, if its carbon can also become graphite with no barrier, which may be too easy, the precursor alone first goes on depositing at 250 °C in rev-vdW-DF2. Only bare C atoms and chains become graphite, so any other fragments can jam the face, and delay that by over 100 K."}, {"member": "Ru(dmbd)(CO)3", "note": "Perhaps lower in rev-vdW-DF2, r²SCAN+rVV10, optB88-vdW and RPBE. The precursor's carbon has no sink in the model's main runs, so any that stays shuts the face, and limits the growth by assumption. A lack of deposition by the precursor alone, or a window's upper end, is therefore no sign that it's stable. In the other limit, if its carbon can also become graphite with no barrier, which may be too easy, the precursor alone first goes on depositing at 275 °C in rev-vdW-DF2. Only bare C atoms and chains become graphite, so any other fragments can jam the face, and delay that by over 100 K."}, {"member": "Ru(dmpd)2", "note": "None up to 923 K in RPBE. Perhaps lower in rev-vdW-DF2, r²SCAN+rVV10 and optB88-vdW. The precursor's carbon has no sink in the model's main runs, so any that stays shuts the face, and limits the growth by assumption. A lack of deposition by the precursor alone, or a window's upper end, is therefore no sign that it's stable. In the other limit, if its carbon can also become graphite with no barrier, which may be too easy, the precursor alone first goes on depositing at 200 °C in rev-vdW-DF2. Only bare C atoms and chains become graphite, so any other fragments can jam the face, and delay that by over 100 K."}, {"member": "Ru(hfac)2(CO)2", "note": "None up to 923 K in RPBE. Perhaps lower in optB88-vdW. The precursor's carbon has no sink in the model's main runs, so any that stays shuts the face, and limits the growth by assumption. A lack of deposition by the precursor alone, or a window's upper end, is therefore no sign that it's stable. In the other limit, if its carbon can also become graphite with no barrier, which may be too easy, the precursor alone still stops up to 650 °C in rev-vdW-DF2. Other residues, or fragments that don't reach bare C, can still shut the face, so that is no sign of stability either.", "rev-vdW-DF2": 348.0}, {"member": "Ru(tmm)(CO)3", "note": "Perhaps lower in rev-vdW-DF2, r²SCAN+rVV10, optB88-vdW and RPBE. The precursor's carbon has no sink in the model's main runs, so any that stays shuts the face, and limits the growth by assumption. A lack of deposition by the precursor alone, or a window's upper end, is therefore no sign that it's stable. In the other limit, if its carbon can also become graphite with no barrier, which may be too easy, the precursor alone first goes on depositing at 300 °C in rev-vdW-DF2. Only bare C atoms and chains become graphite, so any other fragments can jam the face, and delay that by over 100 K."}, {"member": "Ru3(CO)12", "note": "None up to 923 K in RPBE. The precursor's carbon has no sink in the model's main runs, so any that stays shuts the face, and limits the growth by assumption. A lack of deposition by the precursor alone, or a window's upper end, is therefore no sign that it's stable. In the other limit, if its carbon can also become graphite with no barrier, which may be too easy, the precursor alone first goes on depositing at 100 °C in rev-vdW-DF2. Only bare C atoms and chains become graphite, so any other fragments can jam the face, and delay that by over 100 K.", "rev-vdW-DF2": 848.0, "r²SCAN+rVV10": 898.0, "optB88-vdW": 848.0}, {"member": "RuCp2", "note": "None up to 923 K in RPBE. Perhaps lower in rev-vdW-DF2, r²SCAN+rVV10 and optB88-vdW. The precursor's carbon has no sink in the model's main runs, so any that stays shuts the face, and limits the growth by assumption. A lack of deposition by the precursor alone, or a window's upper end, is therefore no sign that it's stable. In the other limit, if its carbon can also become graphite with no barrier, which may be too easy, the precursor alone first goes on depositing at 375 °C in rev-vdW-DF2. Only bare C atoms and chains become graphite, so any other fragments can jam the face, and delay that by over 100 K."}, {"member": "[RuCl2(CO)3]2", "note": "None up to 923 K in rev-vdW-DF2, r²SCAN+rVV10, optB88-vdW and RPBE. The precursor's carbon has no sink in the model's main runs, so any that stays shuts the face, and limits the growth by assumption. A lack of deposition by the precursor alone, or a window's upper end, is therefore no sign that it's stable. In the other limit, if its carbon can also become graphite with no barrier, which may be too easy, the precursor alone first goes on depositing at 300 °C in rev-vdW-DF2. Only bare C atoms and chains become graphite, so any other fragments can jam the face, and delay that by over 100 K. RuCl3 (which is assumed to be as volatile as RuI3) leaves as fast as its vapour pressure in the model allows at 425 to 475 °C in rev-vdW-DF2; 375 to 550 °C in r²SCAN+rVV10; 425 to 525 °C in optB88-vdW. That rate is an upper bound, and the pressure can be several powers of ten off, so any etching, onset or end of growth there is unsure."}]}, {"quantity": "the lowest temperature at which the precursor by itself goes on depositing if its carbon can also become graphite with no barrier, in K", "methods_and_checks": ["Our own mean-field simulations of thermal ALD on one face of the film, every 25 °C from 50 to 650 °C, with rate constants from plane-wave DFT: rev-vdW-DF2's structures and vibrations, and each functional's single points. Doses are 10 Pa of the precursor for 2 s and 100 Pa of each co-reactant for 10 s. optB88-vdW is close kin to rev-vdW-DF2, and RPBE has no dispersion, which can give a molecule a false barrier to landing. The model has only the film's own surface and buries free carbon only where a quantity says so, so it can miss the decomposition that ends a real window. It assumes that by-products never return, so that an uphill cycle can run, that a dose of Si or B limits itself, and that just one layer of a compound film can react in a cycle, and mixes freely. It also assumes that H and a co-reactant's own species don't crowd the precursor's, though in DFT's layers they do. Many windows rest on that, so a note gives rev-vdW-DF2's value with shared crowding where it differs. Each cycle has its own list of steps, whose choice can change a carbon-bearing precursor's growth hundreds of times, and decide whether there is any. A full layer can jam, since a step's products need their whole size in it, which can give a false lack of growth. Growth can be very sensitive to those sizes: making one residue 7% smaller cut one cycle's a hundredfold, and giving fragments that differ only in H their own sizes, in place of one, moved some onsets by over 200 K, in several functionals alike. Growth counts as the film's where it's near its composition, the precursor doesn't go on depositing with its residues, and no one foreign solid stays favoured, with over one atom a nm² of its foreign elements on the face, through all the doses (in unlimited growth, the precursor's) of the last cycle, or of most of the last ones where they swing. One usually is after some dose, so a real film may be impure. Growth doesn't count as self-limited where a longer dose of the precursor, or of a co-reactant with Al or Zn, was found to raise the deposit steeply, to several layers. All four functionals put every checked deposition from a halide, a carbonyl or RuO4 too far uphill, by about half of its enthalpy's mean size, so a lack of growth, or etching, may be false even where they agree. This model missed our pass mark against published processes (70% of each outcome right, and temperatures within 50 K, better than guessing their median and 75% in order). So did an earlier version, whose cases guided its changes. It ran at its own doses, on flat faces, and is fitted to no case, but wasn't built blind to any. Growth counted, self-limited or not, at any temperature that the paper tried, unless one foreign solid stayed favoured. The figures are rev-vdW-DF2's. Its new cases are too few for a pass. Of 6 processes that grew the metal, it grew it in 3, but all of those are just old cases with one more dose. In 6 that grew an oxide or a nitride, it grew no metal, but nothing else either. For 7 precursors, its temperatures of decomposition were a mean 219 K from the published ones (42% of the absolute temperature; +162 K with its sign), or 120 K (23%; +40 K) if their carbon can become graphite, against 85 K for guessing their median. Many of the published ones are only upper bounds, and one is disputed. On the old cases, which are no test of the changes, it grew the metal in 19 of the 24 that did (RPBE in 4, and rev-vdW-DF2 in 2 if every adsorbate crowds every other), and wrongly in 3 of the 11 that didn't. It was off by 78 K (16%; +58 K) in 18 lowest reported temperatures of growth, against 47 K for guessing, and by 267 K (50%; +255 K) in 8 of decomposition, or 126 K (24%; +37 K) with graphite, against 86 K. Temperatures outside 50 to 650 °C count as those ends, and without graphite 9 of the 15 precursors didn't decompose below 650 °C. Most of the processes that grew the metal burn the ligands of Ru, Rh or Ir, and none confirms the model's growth from a chloride, or of a silicide or an aluminide. The model also missed our pass mark on published processes for Co, Cu, Ni, Pt, W and four nitrides, with no silicide or aluminide among them. They were listed beforehand, but the model was then changed after runs on closely related cycles, and a few weren't calculated. In rev-vdW-DF2 it grew the metal in 13 of 15 that did (7 if every adsorbate crowds every other, and 4 in RPBE), though two of those were only a Cu precursor's own decomposition. The count stayed at 13 until more of nitrogen's steps were added, which made it 14, but that came after these results had been seen, so the gain is no test. It grew the metal in just 2 of 12 more that had been set aside as poorer tests. It grew a conducting nitride in 2 of 10 that did, and only from 450 °C. Of 28 that gave an oxide, another nitride or nothing, it wrongly grew the conductor in 11 (4 with that crowding), and nothing in 14. With O₂ or O₃ as the only co-reactant, all 12 processes of Co, Cu, Ni and W really gave oxides, but it gave the metal in 7. It was off by a mean 122 K (23% of the absolute temperature; +89 K with its sign) in 11 lowest reported temperatures of growth, most of all on the nitrides, against 79 K for guessing their median. In 11 temperatures of decomposition, many only bounds and none on Cu or Ni, it was off by 264 K (51%; +264 K), or 135 K (26%; +84 K) with graphite, against 66 K. Those figures count as 650 °C the 2 that didn't grow below that, and the 7 that didn't decompose (1 with graphite)."], "members": [{"member": "Ru(C2H5)Cp(CO)2", "note": "With shared crowding, 623 K. The precursor's carbon has no sink in the model's main runs, so any that stays shuts the face, and limits the growth by assumption. A lack of deposition by the precursor alone, or a window's upper end, is therefore no sign that it's stable. In the other limit, if its carbon can also become graphite with no barrier, which may be too easy, the precursor alone first goes on depositing at 375 °C in rev-vdW-DF2. Only bare C atoms and chains become graphite, so any other fragments can jam the face, and delay that by over 100 K.", "rev-vdW-DF2": 648.0, "r²SCAN+rVV10": 673.0, "optB88-vdW": 623.0, "RPBE": 573.0}, {"member": "Ru(C6H6)(chd)", "note": "No temperature can be given in RPBE. Perhaps lower in rev-vdW-DF2, r²SCAN+rVV10 and optB88-vdW. The precursor's carbon has no sink in the model's main runs, so any that stays shuts the face, and limits the growth by assumption. A lack of deposition by the precursor alone, or a window's upper end, is therefore no sign that it's stable. In the other limit, if its carbon can also become graphite with no barrier, which may be too easy, the precursor alone first goes on depositing at 50 °C in rev-vdW-DF2. Only bare C atoms and chains become graphite, so any other fragments can jam the face, and delay that by over 100 K."}, {"member": "Ru(C6H6)(tmm)", "note": "No temperature can be given in RPBE. The precursor's carbon has no sink in the model's main runs, so any that stays shuts the face, and limits the growth by assumption. A lack of deposition by the precursor alone, or a window's upper end, is therefore no sign that it's stable. In the other limit, if its carbon can also become graphite with no barrier, which may be too easy, the precursor alone first goes on depositing at 275 °C in rev-vdW-DF2. Only bare C atoms and chains become graphite, so any other fragments can jam the face, and delay that by over 100 K.", "rev-vdW-DF2": 548.0, "r²SCAN+rVV10": 523.0, "optB88-vdW": 548.0}, {"member": "Ru(CH2CHCH2)2(cod)", "note": "No temperature can be given in RPBE. The precursor's carbon has no sink in the model's main runs, so any that stays shuts the face, and limits the growth by assumption. A lack of deposition by the precursor alone, or a window's upper end, is therefore no sign that it's stable. In the other limit, if its carbon can also become graphite with no barrier, which may be too easy, the precursor alone first goes on depositing at 350 °C in rev-vdW-DF2. Only bare C atoms and chains become graphite, so any other fragments can jam the face, and delay that by over 100 K.", "rev-vdW-DF2": 623.0, "r²SCAN+rVV10": 648.0, "optB88-vdW": 598.0}, {"member": "Ru(CH2CHCHCH2)(CO)3", "note": "As the precursor lands, a ligand already lets go of much of its hold on the metal, so its binding includes that, and its first barriers aren't those of the whole molecule. Whether a search finds such a form is partly chance, and can make similar precursors' binding differ by over 2 eV. The precursor's carbon has no sink in the model's main runs, so any that stays shuts the face, and limits the growth by assumption. A lack of deposition by the precursor alone, or a window's upper end, is therefore no sign that it's stable. In the other limit, if its carbon can also become graphite with no barrier, which may be too easy, the precursor alone first goes on depositing at 250 °C in rev-vdW-DF2. Only bare C atoms and chains become graphite, so any other fragments can jam the face, and delay that by over 100 K.", "rev-vdW-DF2": 523.0, "r²SCAN+rVV10": 523.0, "optB88-vdW": 523.0, "RPBE": 448.0}, {"member": "Ru(CH2CHCHCH2)(PhEt)", "note": "As the precursor lands, a ligand already lets go of much of its hold on the metal, so its binding includes that, and its first barriers aren't those of the whole molecule. Whether a search finds such a form is partly chance, and can make similar precursors' binding differ by over 2 eV. The precursor's carbon has no sink in the model's main runs, so any that stays shuts the face, and limits the growth by assumption. A lack of deposition by the precursor alone, or a window's upper end, is therefore no sign that it's stable. In the other limit, if its carbon can also become graphite with no barrier, which may be too easy, the precursor alone first goes on depositing at 200 °C in rev-vdW-DF2. Only bare C atoms and chains become graphite, so any other fragments can jam the face, and delay that by over 100 K.", "rev-vdW-DF2": 473.0, "r²SCAN+rVV10": 498.0, "optB88-vdW": 523.0, "RPBE": 448.0}, {"member": "Ru(CH3)Cp(CO)2", "note": "With shared crowding, 648 K. The precursor's carbon has no sink in the model's main runs, so any that stays shuts the face, and limits the growth by assumption. A lack of deposition by the precursor alone, or a window's upper end, is therefore no sign that it's stable. In the other limit, if its carbon can also become graphite with no barrier, which may be too easy, the precursor alone first goes on depositing at 400 °C in rev-vdW-DF2. Only bare C atoms and chains become graphite, so any other fragments can jam the face, and delay that by over 100 K.", "rev-vdW-DF2": 673.0, "r²SCAN+rVV10": 723.0, "optB88-vdW": 673.0, "RPBE": 573.0}, {"member": "Ru(CO)5", "note": "Perhaps lower in optB88-vdW and RPBE. The precursor's carbon has no sink in the model's main runs, so any that stays shuts the face, and limits the growth by assumption. A lack of deposition by the precursor alone, or a window's upper end, is therefore no sign that it's stable. In the other limit, if its carbon can also become graphite with no barrier, which may be too easy, the precursor alone first goes on depositing at 75 °C in rev-vdW-DF2. Only bare C atoms and chains become graphite, so any other fragments can jam the face, and delay that by over 100 K.", "rev-vdW-DF2": 348.0, "r²SCAN+rVV10": 398.0}, {"member": "Ru(EtCp)(dmpd)", "note": "No temperature can be given in RPBE. The precursor's carbon has no sink in the model's main runs, so any that stays shuts the face, and limits the growth by assumption. A lack of deposition by the precursor alone, or a window's upper end, is therefore no sign that it's stable. In the other limit, if its carbon can also become graphite with no barrier, which may be too easy, the precursor alone first goes on depositing at 250 °C in rev-vdW-DF2. Only bare C atoms and chains become graphite, so any other fragments can jam the face, and delay that by over 100 K.", "rev-vdW-DF2": 523.0, "r²SCAN+rVV10": 548.0, "optB88-vdW": 523.0}, {"member": "Ru(EtCp)2", "note": "No temperature can be given in RPBE. With shared crowding, 548 K. The precursor's carbon has no sink in the model's main runs, so any that stays shuts the face, and limits the growth by assumption. A lack of deposition by the precursor alone, or a window's upper end, is therefore no sign that it's stable. In the other limit, if its carbon can also become graphite with no barrier, which may be too easy, the precursor alone first goes on depositing at 250 °C in rev-vdW-DF2. Only bare C atoms and chains become graphite, so any other fragments can jam the face, and delay that by over 100 K.", "rev-vdW-DF2": 523.0, "r²SCAN+rVV10": 523.0, "optB88-vdW": 523.0}, {"member": "Ru(Me-amd)2(CO)2", "note": "No temperature can be given in RPBE. As the precursor lands, a ligand already lets go of much of its hold on the metal, so its binding includes that, and its first barriers aren't those of the whole molecule. Whether a search finds such a form is partly chance, and can make similar precursors' binding differ by over 2 eV. The precursor's carbon has no sink in the model's main runs, so any that stays shuts the face, and limits the growth by assumption. A lack of deposition by the precursor alone, or a window's upper end, is therefore no sign that it's stable. In the other limit, if its carbon can also become graphite with no barrier, which may be too easy, the precursor alone first goes on depositing at 175 °C in rev-vdW-DF2. Only bare C atoms and chains become graphite, so any other fragments can jam the face, and delay that by over 100 K.", "rev-vdW-DF2": 448.0, "r²SCAN+rVV10": 473.0, "optB88-vdW": 448.0}, {"member": "Ru(MeCp)2", "note": "No temperature can be given in RPBE. The precursor's carbon has no sink in the model's main runs, so any that stays shuts the face, and limits the growth by assumption. A lack of deposition by the precursor alone, or a window's upper end, is therefore no sign that it's stable. In the other limit, if its carbon can also become graphite with no barrier, which may be too easy, the precursor alone first goes on depositing at 375 °C in rev-vdW-DF2. Only bare C atoms and chains become graphite, so any other fragments can jam the face, and delay that by over 100 K.", "rev-vdW-DF2": 648.0, "r²SCAN+rVV10": 698.0, "optB88-vdW": 648.0}, {"member": "Ru(PhEt)(chd)", "note": "No temperature can be given in RPBE. With shared crowding, 523 K. The precursor's carbon has no sink in the model's main runs, so any that stays shuts the face, and limits the growth by assumption. A lack of deposition by the precursor alone, or a window's upper end, is therefore no sign that it's stable. In the other limit, if its carbon can also become graphite with no barrier, which may be too easy, the precursor alone first goes on depositing at 225 °C in rev-vdW-DF2. Only bare C atoms and chains become graphite, so any other fragments can jam the face, and delay that by over 100 K.", "rev-vdW-DF2": 498.0, "r²SCAN+rVV10": 548.0, "optB88-vdW": 498.0}, {"member": "Ru(acac)2(CO)2", "note": "No temperature can be given in RPBE. The precursor's carbon has no sink in the model's main runs, so any that stays shuts the face, and limits the growth by assumption. A lack of deposition by the precursor alone, or a window's upper end, is therefore no sign that it's stable. In the other limit, if its carbon can also become graphite with no barrier, which may be too easy, the precursor alone first goes on depositing at 175 °C in rev-vdW-DF2. Only bare C atoms and chains become graphite, so any other fragments can jam the face, and delay that by over 100 K.", "rev-vdW-DF2": 448.0, "r²SCAN+rVV10": 473.0}, {"member": "Ru(acac)3", "note": "No temperature can be given in RPBE. The precursor's carbon has no sink in the model's main runs, so any that stays shuts the face, and limits the growth by assumption. A lack of deposition by the precursor alone, or a window's upper end, is therefore no sign that it's stable. In the other limit, if its carbon can also become graphite with no barrier, which may be too easy, the precursor alone first goes on depositing at 175 °C in rev-vdW-DF2. Only bare C atoms and chains become graphite, so any other fragments can jam the face, and delay that by over 100 K.", "rev-vdW-DF2": 448.0, "r²SCAN+rVV10": 498.0, "optB88-vdW": 448.0}, {"member": "Ru(chd)(CO)3", "note": "The precursor's carbon has no sink in the model's main runs, so any that stays shuts the face, and limits the growth by assumption. A lack of deposition by the precursor alone, or a window's upper end, is therefore no sign that it's stable. In the other limit, if its carbon can also become graphite with no barrier, which may be too easy, the precursor alone first goes on depositing at 100 °C in rev-vdW-DF2. Only bare C atoms and chains become graphite, so any other fragments can jam the face, and delay that by over 100 K.", "optB88-vdW": 348.0}, {"member": "Ru(cod)(CO)3", "note": "The precursor's carbon has no sink in the model's main runs, so any that stays shuts the face, and limits the growth by assumption. A lack of deposition by the precursor alone, or a window's upper end, is therefore no sign that it's stable. In the other limit, if its carbon can also become graphite with no barrier, which may be too easy, the precursor alone first goes on depositing at 325 °C in rev-vdW-DF2. Only bare C atoms and chains become graphite, so any other fragments can jam the face, and delay that by over 100 K.", "rev-vdW-DF2": 598.0, "r²SCAN+rVV10": 623.0, "optB88-vdW": 673.0, "RPBE": 698.0}, {"member": "Ru(cymene)(chd)", "note": "No temperature can be given in RPBE. The precursor's carbon has no sink in the model's main runs, so any that stays shuts the face, and limits the growth by assumption. A lack of deposition by the precursor alone, or a window's upper end, is therefore no sign that it's stable. In the other limit, if its carbon can also become graphite with no barrier, which may be too easy, the precursor alone first goes on depositing at 250 °C in rev-vdW-DF2. Only bare C atoms and chains become graphite, so any other fragments can jam the face, and delay that by over 100 K.", "rev-vdW-DF2": 523.0, "r²SCAN+rVV10": 573.0, "optB88-vdW": 498.0}, {"member": "Ru(cymene)(tmm)", "note": "No temperature can be given in RPBE. The precursor's carbon has no sink in the model's main runs, so any that stays shuts the face, and limits the growth by assumption. A lack of deposition by the precursor alone, or a window's upper end, is therefore no sign that it's stable. In the other limit, if its carbon can also become graphite with no barrier, which may be too easy, the precursor alone first goes on depositing at 250 °C in rev-vdW-DF2. Only bare C atoms and chains become graphite, so any other fragments can jam the face, and delay that by over 100 K.", "rev-vdW-DF2": 523.0, "r²SCAN+rVV10": 573.0, "optB88-vdW": 523.0}, {"member": "Ru(dmbd)(CO)3", "note": "With shared crowding, 573 K. The precursor's carbon has no sink in the model's main runs, so any that stays shuts the face, and limits the growth by assumption. A lack of deposition by the precursor alone, or a window's upper end, is therefore no sign that it's stable. In the other limit, if its carbon can also become graphite with no barrier, which may be too easy, the precursor alone first goes on depositing at 275 °C in rev-vdW-DF2. Only bare C atoms and chains become graphite, so any other fragments can jam the face, and delay that by over 100 K.", "rev-vdW-DF2": 548.0, "r²SCAN+rVV10": 548.0, "optB88-vdW": 548.0, "RPBE": 473.0}, {"member": "Ru(dmpd)2", "note": "No temperature can be given in RPBE. The precursor's carbon has no sink in the model's main runs, so any that stays shuts the face, and limits the growth by assumption. A lack of deposition by the precursor alone, or a window's upper end, is therefore no sign that it's stable. In the other limit, if its carbon can also become graphite with no barrier, which may be too easy, the precursor alone first goes on depositing at 200 °C in rev-vdW-DF2. Only bare C atoms and chains become graphite, so any other fragments can jam the face, and delay that by over 100 K.", "rev-vdW-DF2": 473.0, "r²SCAN+rVV10": 498.0, "optB88-vdW": 473.0}, {"member": "Ru(hfac)2(CO)2", "note": "No temperature can be given in rev-vdW-DF2, r²SCAN+rVV10, optB88-vdW and RPBE. The precursor's carbon has no sink in the model's main runs, so any that stays shuts the face, and limits the growth by assumption. A lack of deposition by the precursor alone, or a window's upper end, is therefore no sign that it's stable. In the other limit, if its carbon can also become graphite with no barrier, which may be too easy, the precursor alone still stops up to 650 °C in rev-vdW-DF2. Other residues, or fragments that don't reach bare C, can still shut the face, so that is no sign of stability either."}, {"member": "Ru(tmm)(CO)3", "note": "The precursor's carbon has no sink in the model's main runs, so any that stays shuts the face, and limits the growth by assumption. A lack of deposition by the precursor alone, or a window's upper end, is therefore no sign that it's stable. In the other limit, if its carbon can also become graphite with no barrier, which may be too easy, the precursor alone first goes on depositing at 300 °C in rev-vdW-DF2. Only bare C atoms and chains become graphite, so any other fragments can jam the face, and delay that by over 100 K.", "rev-vdW-DF2": 573.0, "r²SCAN+rVV10": 598.0, "optB88-vdW": 573.0, "RPBE": 473.0}, {"member": "Ru3(CO)12", "note": "Perhaps lower in RPBE. The precursor's carbon has no sink in the model's main runs, so any that stays shuts the face, and limits the growth by assumption. A lack of deposition by the precursor alone, or a window's upper end, is therefore no sign that it's stable. In the other limit, if its carbon can also become graphite with no barrier, which may be too easy, the precursor alone first goes on depositing at 100 °C in rev-vdW-DF2. Only bare C atoms and chains become graphite, so any other fragments can jam the face, and delay that by over 100 K.", "r²SCAN+rVV10": 398.0, "optB88-vdW": 348.0}, {"member": "RuCp2", "note": "No temperature can be given in RPBE. With shared crowding, 623 K. The precursor's carbon has no sink in the model's main runs, so any that stays shuts the face, and limits the growth by assumption. A lack of deposition by the precursor alone, or a window's upper end, is therefore no sign that it's stable. In the other limit, if its carbon can also become graphite with no barrier, which may be too easy, the precursor alone first goes on depositing at 375 °C in rev-vdW-DF2. Only bare C atoms and chains become graphite, so any other fragments can jam the face, and delay that by over 100 K.", "rev-vdW-DF2": 648.0, "r²SCAN+rVV10": 673.0, "optB88-vdW": 623.0}, {"member": "[RuCl2(CO)3]2", "note": "The precursor's carbon has no sink in the model's main runs, so any that stays shuts the face, and limits the growth by assumption. A lack of deposition by the precursor alone, or a window's upper end, is therefore no sign that it's stable. In the other limit, if its carbon can also become graphite with no barrier, which may be too easy, the precursor alone first goes on depositing at 300 °C in rev-vdW-DF2. Only bare C atoms and chains become graphite, so any other fragments can jam the face, and delay that by over 100 K. RuCl3 (which is assumed to be as volatile as RuI3) leaves as fast as its vapour pressure in the model allows at 425 to 475 °C in rev-vdW-DF2; 375 to 550 °C in r²SCAN+rVV10; 425 to 525 °C in optB88-vdW. That rate is an upper bound, and the pressure can be several powers of ten off, so any etching, onset or end of growth there is unsure.", "rev-vdW-DF2": 573.0, "r²SCAN+rVV10": 623.0, "optB88-vdW": 598.0, "RPBE": 623.0}]}, {"quantity": "the width of the film's window of self-limited growth up to 400 °C, in K (25 for each temperature in it)", "methods_and_checks": ["Our own mean-field simulations of thermal ALD on one face of the film, every 25 °C from 50 to 650 °C, with rate constants from plane-wave DFT: rev-vdW-DF2's structures and vibrations, and each functional's single points. Doses are 10 Pa of the precursor for 2 s and 100 Pa of each co-reactant for 10 s. optB88-vdW is close kin to rev-vdW-DF2, and RPBE has no dispersion, which can give a molecule a false barrier to landing. The model has only the film's own surface and buries free carbon only where a quantity says so, so it can miss the decomposition that ends a real window. It assumes that by-products never return, so that an uphill cycle can run, that a dose of Si or B limits itself, and that just one layer of a compound film can react in a cycle, and mixes freely. It also assumes that H and a co-reactant's own species don't crowd the precursor's, though in DFT's layers they do. Many windows rest on that, so a note gives rev-vdW-DF2's value with shared crowding where it differs. Each cycle has its own list of steps, whose choice can change a carbon-bearing precursor's growth hundreds of times, and decide whether there is any. A full layer can jam, since a step's products need their whole size in it, which can give a false lack of growth. Growth can be very sensitive to those sizes: making one residue 7% smaller cut one cycle's a hundredfold, and giving fragments that differ only in H their own sizes, in place of one, moved some onsets by over 200 K, in several functionals alike. Growth counts as the film's where it's near its composition, the precursor doesn't go on depositing with its residues, and no one foreign solid stays favoured, with over one atom a nm² of its foreign elements on the face, through all the doses (in unlimited growth, the precursor's) of the last cycle, or of most of the last ones where they swing. One usually is after some dose, so a real film may be impure. Growth doesn't count as self-limited where a longer dose of the precursor, or of a co-reactant with Al or Zn, was found to raise the deposit steeply, to several layers. All four functionals put every checked deposition from a halide, a carbonyl or RuO4 too far uphill, by about half of its enthalpy's mean size, so a lack of growth, or etching, may be false even where they agree. This model missed our pass mark against published processes (70% of each outcome right, and temperatures within 50 K, better than guessing their median and 75% in order). So did an earlier version, whose cases guided its changes. It ran at its own doses, on flat faces, and is fitted to no case, but wasn't built blind to any. Growth counted, self-limited or not, at any temperature that the paper tried, unless one foreign solid stayed favoured. The figures are rev-vdW-DF2's. Its new cases are too few for a pass. Of 6 processes that grew the metal, it grew it in 3, but all of those are just old cases with one more dose. In 6 that grew an oxide or a nitride, it grew no metal, but nothing else either. For 7 precursors, its temperatures of decomposition were a mean 219 K from the published ones (42% of the absolute temperature; +162 K with its sign), or 120 K (23%; +40 K) if their carbon can become graphite, against 85 K for guessing their median. Many of the published ones are only upper bounds, and one is disputed. On the old cases, which are no test of the changes, it grew the metal in 19 of the 24 that did (RPBE in 4, and rev-vdW-DF2 in 2 if every adsorbate crowds every other), and wrongly in 3 of the 11 that didn't. It was off by 78 K (16%; +58 K) in 18 lowest reported temperatures of growth, against 47 K for guessing, and by 267 K (50%; +255 K) in 8 of decomposition, or 126 K (24%; +37 K) with graphite, against 86 K. Temperatures outside 50 to 650 °C count as those ends, and without graphite 9 of the 15 precursors didn't decompose below 650 °C. Most of the processes that grew the metal burn the ligands of Ru, Rh or Ir, and none confirms the model's growth from a chloride, or of a silicide or an aluminide. The model also missed our pass mark on published processes for Co, Cu, Ni, Pt, W and four nitrides, with no silicide or aluminide among them. They were listed beforehand, but the model was then changed after runs on closely related cycles, and a few weren't calculated. In rev-vdW-DF2 it grew the metal in 13 of 15 that did (7 if every adsorbate crowds every other, and 4 in RPBE), though two of those were only a Cu precursor's own decomposition. The count stayed at 13 until more of nitrogen's steps were added, which made it 14, but that came after these results had been seen, so the gain is no test. It grew the metal in just 2 of 12 more that had been set aside as poorer tests. It grew a conducting nitride in 2 of 10 that did, and only from 450 °C. Of 28 that gave an oxide, another nitride or nothing, it wrongly grew the conductor in 11 (4 with that crowding), and nothing in 14. With O₂ or O₃ as the only co-reactant, all 12 processes of Co, Cu, Ni and W really gave oxides, but it gave the metal in 7. It was off by a mean 122 K (23% of the absolute temperature; +89 K with its sign) in 11 lowest reported temperatures of growth, most of all on the nitrides, against 79 K for guessing their median. In 11 temperatures of decomposition, many only bounds and none on Cu or Ni, it was off by 264 K (51%; +264 K), or 135 K (26%; +84 K) with graphite, against 66 K. Those figures count as 650 °C the 2 that didn't grow below that, and the 7 that didn't decompose (1 with graphite)."], "members": [{"member": "Ru(C2H5)Cp(CO)2", "note": "The precursor's carbon has no sink in the model's main runs, so any that stays shuts the face, and limits the growth by assumption. A lack of deposition by the precursor alone, or a window's upper end, is therefore no sign that it's stable. In the other limit, if its carbon can also become graphite with no barrier, which may be too easy, the precursor alone first goes on depositing at 375 °C in rev-vdW-DF2. Only bare C atoms and chains become graphite, so any other fragments can jam the face, and delay that by over 100 K.", "rev-vdW-DF2": 0.0, "r²SCAN+rVV10": 0.0, "optB88-vdW": 0.0, "RPBE": 0.0}, {"member": "Ru(C6H6)(chd)", "note": "The precursor's carbon has no sink in the model's main runs, so any that stays shuts the face, and limits the growth by assumption. A lack of deposition by the precursor alone, or a window's upper end, is therefore no sign that it's stable. In the other limit, if its carbon can also become graphite with no barrier, which may be too easy, the precursor alone first goes on depositing at 50 °C in rev-vdW-DF2. Only bare C atoms and chains become graphite, so any other fragments can jam the face, and delay that by over 100 K.", "rev-vdW-DF2": 0.0, "r²SCAN+rVV10": 0.0, "optB88-vdW": 0.0, "RPBE": 0.0}, {"member": "Ru(C6H6)(tmm)", "note": "The precursor's carbon has no sink in the model's main runs, so any that stays shuts the face, and limits the growth by assumption. A lack of deposition by the precursor alone, or a window's upper end, is therefore no sign that it's stable. In the other limit, if its carbon can also become graphite with no barrier, which may be too easy, the precursor alone first goes on depositing at 275 °C in rev-vdW-DF2. Only bare C atoms and chains become graphite, so any other fragments can jam the face, and delay that by over 100 K.", "rev-vdW-DF2": 0.0, "r²SCAN+rVV10": 0.0, "optB88-vdW": 0.0, "RPBE": 0.0}, {"member": "Ru(CH2CHCH2)2(cod)", "note": "The precursor's carbon has no sink in the model's main runs, so any that stays shuts the face, and limits the growth by assumption. A lack of deposition by the precursor alone, or a window's upper end, is therefore no sign that it's stable. In the other limit, if its carbon can also become graphite with no barrier, which may be too easy, the precursor alone first goes on depositing at 350 °C in rev-vdW-DF2. Only bare C atoms and chains become graphite, so any other fragments can jam the face, and delay that by over 100 K.", "rev-vdW-DF2": 0.0, "r²SCAN+rVV10": 0.0, "optB88-vdW": 0.0, "RPBE": 0.0}, {"member": "Ru(CH2CHCHCH2)(CO)3", "note": "As the precursor lands, a ligand already lets go of much of its hold on the metal, so its binding includes that, and its first barriers aren't those of the whole molecule. Whether a search finds such a form is partly chance, and can make similar precursors' binding differ by over 2 eV. The precursor's carbon has no sink in the model's main runs, so any that stays shuts the face, and limits the growth by assumption. A lack of deposition by the precursor alone, or a window's upper end, is therefore no sign that it's stable. In the other limit, if its carbon can also become graphite with no barrier, which may be too easy, the precursor alone first goes on depositing at 250 °C in rev-vdW-DF2. Only bare C atoms and chains become graphite, so any other fragments can jam the face, and delay that by over 100 K.", "rev-vdW-DF2": 0.0, "r²SCAN+rVV10": 0.0, "optB88-vdW": 0.0, "RPBE": 0.0}, {"member": "Ru(CH2CHCHCH2)(PhEt)", "note": "As the precursor lands, a ligand already lets go of much of its hold on the metal, so its binding includes that, and its first barriers aren't those of the whole molecule. Whether a search finds such a form is partly chance, and can make similar precursors' binding differ by over 2 eV. The precursor's carbon has no sink in the model's main runs, so any that stays shuts the face, and limits the growth by assumption. A lack of deposition by the precursor alone, or a window's upper end, is therefore no sign that it's stable. In the other limit, if its carbon can also become graphite with no barrier, which may be too easy, the precursor alone first goes on depositing at 200 °C in rev-vdW-DF2. Only bare C atoms and chains become graphite, so any other fragments can jam the face, and delay that by over 100 K.", "rev-vdW-DF2": 0.0, "r²SCAN+rVV10": 0.0, "optB88-vdW": 0.0, "RPBE": 0.0}, {"member": "Ru(CH3)Cp(CO)2", "note": "The precursor's carbon has no sink in the model's main runs, so any that stays shuts the face, and limits the growth by assumption. A lack of deposition by the precursor alone, or a window's upper end, is therefore no sign that it's stable. In the other limit, if its carbon can also become graphite with no barrier, which may be too easy, the precursor alone first goes on depositing at 400 °C in rev-vdW-DF2. Only bare C atoms and chains become graphite, so any other fragments can jam the face, and delay that by over 100 K.", "rev-vdW-DF2": 0.0, "r²SCAN+rVV10": 0.0, "optB88-vdW": 0.0, "RPBE": 0.0}, {"member": "Ru(CO)5", "note": "The precursor's carbon has no sink in the model's main runs, so any that stays shuts the face, and limits the growth by assumption. A lack of deposition by the precursor alone, or a window's upper end, is therefore no sign that it's stable. In the other limit, if its carbon can also become graphite with no barrier, which may be too easy, the precursor alone first goes on depositing at 75 °C in rev-vdW-DF2. Only bare C atoms and chains become graphite, so any other fragments can jam the face, and delay that by over 100 K. At 200 °C in optB88-vdW the cycles don't settle, but swing, and their mean is given. Such swings need the model's uniform layer, and may not be real.", "rev-vdW-DF2": 0.0, "r²SCAN+rVV10": 0.0, "optB88-vdW": 0.0, "RPBE": 0.0}, {"member": "Ru(EtCp)(dmpd)", "note": "The precursor's carbon has no sink in the model's main runs, so any that stays shuts the face, and limits the growth by assumption. A lack of deposition by the precursor alone, or a window's upper end, is therefore no sign that it's stable. In the other limit, if its carbon can also become graphite with no barrier, which may be too easy, the precursor alone first goes on depositing at 250 °C in rev-vdW-DF2. Only bare C atoms and chains become graphite, so any other fragments can jam the face, and delay that by over 100 K.", "rev-vdW-DF2": 0.0, "r²SCAN+rVV10": 0.0, "optB88-vdW": 0.0, "RPBE": 0.0}, {"member": "Ru(EtCp)2", "note": "The precursor's carbon has no sink in the model's main runs, so any that stays shuts the face, and limits the growth by assumption. A lack of deposition by the precursor alone, or a window's upper end, is therefore no sign that it's stable. In the other limit, if its carbon can also become graphite with no barrier, which may be too easy, the precursor alone first goes on depositing at 250 °C in rev-vdW-DF2. Only bare C atoms and chains become graphite, so any other fragments can jam the face, and delay that by over 100 K.", "rev-vdW-DF2": 0.0, "r²SCAN+rVV10": 0.0, "optB88-vdW": 0.0, "RPBE": 0.0}, {"member": "Ru(Me-amd)2(CO)2", "note": "As the precursor lands, a ligand already lets go of much of its hold on the metal, so its binding includes that, and its first barriers aren't those of the whole molecule. Whether a search finds such a form is partly chance, and can make similar precursors' binding differ by over 2 eV. The precursor's carbon has no sink in the model's main runs, so any that stays shuts the face, and limits the growth by assumption. A lack of deposition by the precursor alone, or a window's upper end, is therefore no sign that it's stable. In the other limit, if its carbon can also become graphite with no barrier, which may be too easy, the precursor alone first goes on depositing at 175 °C in rev-vdW-DF2. Only bare C atoms and chains become graphite, so any other fragments can jam the face, and delay that by over 100 K.", "rev-vdW-DF2": 0.0, "r²SCAN+rVV10": 0.0, "optB88-vdW": 0.0, "RPBE": 0.0}, {"member": "Ru(MeCp)2", "note": "The precursor's carbon has no sink in the model's main runs, so any that stays shuts the face, and limits the growth by assumption. A lack of deposition by the precursor alone, or a window's upper end, is therefore no sign that it's stable. In the other limit, if its carbon can also become graphite with no barrier, which may be too easy, the precursor alone first goes on depositing at 375 °C in rev-vdW-DF2. Only bare C atoms and chains become graphite, so any other fragments can jam the face, and delay that by over 100 K.", "rev-vdW-DF2": 0.0, "r²SCAN+rVV10": 0.0, "optB88-vdW": 0.0, "RPBE": 0.0}, {"member": "Ru(PF3)5", "rev-vdW-DF2": 0.0, "r²SCAN+rVV10": 0.0, "optB88-vdW": 0.0, "RPBE": 0.0}, {"member": "Ru(PhEt)(chd)", "note": "The precursor's carbon has no sink in the model's main runs, so any that stays shuts the face, and limits the growth by assumption. A lack of deposition by the precursor alone, or a window's upper end, is therefore no sign that it's stable. In the other limit, if its carbon can also become graphite with no barrier, which may be too easy, the precursor alone first goes on depositing at 225 °C in rev-vdW-DF2. Only bare C atoms and chains become graphite, so any other fragments can jam the face, and delay that by over 100 K.", "rev-vdW-DF2": 0.0, "r²SCAN+rVV10": 0.0, "optB88-vdW": 0.0, "RPBE": 0.0}, {"member": "Ru(acac)2(CO)2", "note": "The precursor's carbon has no sink in the model's main runs, so any that stays shuts the face, and limits the growth by assumption. A lack of deposition by the precursor alone, or a window's upper end, is therefore no sign that it's stable. In the other limit, if its carbon can also become graphite with no barrier, which may be too easy, the precursor alone first goes on depositing at 175 °C in rev-vdW-DF2. Only bare C atoms and chains become graphite, so any other fragments can jam the face, and delay that by over 100 K.", "rev-vdW-DF2": 0.0, "r²SCAN+rVV10": 0.0, "optB88-vdW": 0.0, "RPBE": 0.0}, {"member": "Ru(acac)3", "note": "The precursor's carbon has no sink in the model's main runs, so any that stays shuts the face, and limits the growth by assumption. A lack of deposition by the precursor alone, or a window's upper end, is therefore no sign that it's stable. In the other limit, if its carbon can also become graphite with no barrier, which may be too easy, the precursor alone first goes on depositing at 175 °C in rev-vdW-DF2. Only bare C atoms and chains become graphite, so any other fragments can jam the face, and delay that by over 100 K.", "rev-vdW-DF2": 0.0, "r²SCAN+rVV10": 0.0, "optB88-vdW": 0.0, "RPBE": 0.0}, {"member": "Ru(chd)(CO)3", "note": "The precursor's carbon has no sink in the model's main runs, so any that stays shuts the face, and limits the growth by assumption. A lack of deposition by the precursor alone, or a window's upper end, is therefore no sign that it's stable. In the other limit, if its carbon can also become graphite with no barrier, which may be too easy, the precursor alone first goes on depositing at 100 °C in rev-vdW-DF2. Only bare C atoms and chains become graphite, so any other fragments can jam the face, and delay that by over 100 K. ", "rev-vdW-DF2": 0.0, "r²SCAN+rVV10": 0.0, "optB88-vdW": 0.0, "RPBE": 0.0}, {"member": "Ru(cod)(CO)3", "note": "The precursor's carbon has no sink in the model's main runs, so any that stays shuts the face, and limits the growth by assumption. A lack of deposition by the precursor alone, or a window's upper end, is therefore no sign that it's stable. In the other limit, if its carbon can also become graphite with no barrier, which may be too easy, the precursor alone first goes on depositing at 325 °C in rev-vdW-DF2. Only bare C atoms and chains become graphite, so any other fragments can jam the face, and delay that by over 100 K.", "rev-vdW-DF2": 0.0, "r²SCAN+rVV10": 0.0, "optB88-vdW": 0.0, "RPBE": 0.0}, {"member": "Ru(cymene)(chd)", "note": "The precursor's carbon has no sink in the model's main runs, so any that stays shuts the face, and limits the growth by assumption. A lack of deposition by the precursor alone, or a window's upper end, is therefore no sign that it's stable. In the other limit, if its carbon can also become graphite with no barrier, which may be too easy, the precursor alone first goes on depositing at 250 °C in rev-vdW-DF2. Only bare C atoms and chains become graphite, so any other fragments can jam the face, and delay that by over 100 K.", "rev-vdW-DF2": 0.0, "r²SCAN+rVV10": 0.0, "optB88-vdW": 0.0, "RPBE": 0.0}, {"member": "Ru(cymene)(tmm)", "note": "The precursor's carbon has no sink in the model's main runs, so any that stays shuts the face, and limits the growth by assumption. A lack of deposition by the precursor alone, or a window's upper end, is therefore no sign that it's stable. In the other limit, if its carbon can also become graphite with no barrier, which may be too easy, the precursor alone first goes on depositing at 250 °C in rev-vdW-DF2. Only bare C atoms and chains become graphite, so any other fragments can jam the face, and delay that by over 100 K.", "rev-vdW-DF2": 0.0, "r²SCAN+rVV10": 0.0, "optB88-vdW": 0.0, "RPBE": 0.0}, {"member": "Ru(dmbd)(CO)3", "note": "The precursor's carbon has no sink in the model's main runs, so any that stays shuts the face, and limits the growth by assumption. A lack of deposition by the precursor alone, or a window's upper end, is therefore no sign that it's stable. In the other limit, if its carbon can also become graphite with no barrier, which may be too easy, the precursor alone first goes on depositing at 275 °C in rev-vdW-DF2. Only bare C atoms and chains become graphite, so any other fragments can jam the face, and delay that by over 100 K.", "rev-vdW-DF2": 0.0, "r²SCAN+rVV10": 0.0, "optB88-vdW": 0.0, "RPBE": 0.0}, {"member": "Ru(dmpd)2", "note": "The precursor's carbon has no sink in the model's main runs, so any that stays shuts the face, and limits the growth by assumption. A lack of deposition by the precursor alone, or a window's upper end, is therefore no sign that it's stable. In the other limit, if its carbon can also become graphite with no barrier, which may be too easy, the precursor alone first goes on depositing at 200 °C in rev-vdW-DF2. Only bare C atoms and chains become graphite, so any other fragments can jam the face, and delay that by over 100 K.", "rev-vdW-DF2": 0.0, "r²SCAN+rVV10": 0.0, "optB88-vdW": 0.0, "RPBE": 0.0}, {"member": "Ru(hfac)2(CO)2", "note": "The precursor's carbon has no sink in the model's main runs, so any that stays shuts the face, and limits the growth by assumption. A lack of deposition by the precursor alone, or a window's upper end, is therefore no sign that it's stable. In the other limit, if its carbon can also become graphite with no barrier, which may be too easy, the precursor alone still stops up to 650 °C in rev-vdW-DF2. Other residues, or fragments that don't reach bare C, can still shut the face, so that is no sign of stability either.", "rev-vdW-DF2": 0.0, "r²SCAN+rVV10": 0.0, "optB88-vdW": 0.0, "RPBE": 0.0}, {"member": "Ru(tmm)(CO)3", "note": "The precursor's carbon has no sink in the model's main runs, so any that stays shuts the face, and limits the growth by assumption. A lack of deposition by the precursor alone, or a window's upper end, is therefore no sign that it's stable. In the other limit, if its carbon can also become graphite with no barrier, which may be too easy, the precursor alone first goes on depositing at 300 °C in rev-vdW-DF2. Only bare C atoms and chains become graphite, so any other fragments can jam the face, and delay that by over 100 K.", "rev-vdW-DF2": 0.0, "r²SCAN+rVV10": 0.0, "optB88-vdW": 0.0, "RPBE": 0.0}, {"member": "Ru3(CO)12", "note": "The precursor's carbon has no sink in the model's main runs, so any that stays shuts the face, and limits the growth by assumption. A lack of deposition by the precursor alone, or a window's upper end, is therefore no sign that it's stable. In the other limit, if its carbon can also become graphite with no barrier, which may be too easy, the precursor alone first goes on depositing at 100 °C in rev-vdW-DF2. Only bare C atoms and chains become graphite, so any other fragments can jam the face, and delay that by over 100 K. At 200 to 225 °C in optB88-vdW the cycles don't settle, but swing, and their mean is given. Such swings need the model's uniform layer, and may not be real.", "rev-vdW-DF2": 0.0, "r²SCAN+rVV10": 0.0, "optB88-vdW": 0.0, "RPBE": 0.0}, {"member": "RuCl4", "note": "RuCl3 (which is assumed to be as volatile as RuI3) leaves as fast as its vapour pressure in the model allows at 400 to 600 °C in rev-vdW-DF2; 350 to 600 °C in r²SCAN+rVV10; 425 to 650 °C in optB88-vdW. That rate is an upper bound, and the pressure can be several powers of ten off, so any etching, onset or end of growth there is unsure. Each functional takes free RuCl4 at its own lowest spin, with 0 unpaired electrons in rev-vdW-DF2, but 4 in r²SCAN+rVV10. On the face they all began from rev-vdW-DF2's spin, so one that favours another may bind it too weakly, by up to several tenths of an eV.", "rev-vdW-DF2": 0.0, "r²SCAN+rVV10": 0.0, "optB88-vdW": 0.0, "RPBE": 0.0}, {"member": "RuCp2", "note": "The precursor's carbon has no sink in the model's main runs, so any that stays shuts the face, and limits the growth by assumption. A lack of deposition by the precursor alone, or a window's upper end, is therefore no sign that it's stable. In the other limit, if its carbon can also become graphite with no barrier, which may be too easy, the precursor alone first goes on depositing at 375 °C in rev-vdW-DF2. Only bare C atoms and chains become graphite, so any other fragments can jam the face, and delay that by over 100 K.", "rev-vdW-DF2": 0.0, "r²SCAN+rVV10": 0.0, "optB88-vdW": 0.0, "RPBE": 0.0}, {"member": "RuF5", "note": "RuF4 (which is assumed to be as volatile as RhF4) leaves as fast as its vapour pressure in the model allows at 100 °C in rev-vdW-DF2; 150 to 200 °C in r²SCAN+rVV10; 150 to 200 °C in optB88-vdW. That rate is an upper bound, and the pressure can be several powers of ten off, so any etching, onset or end of growth there is unsure. ", "rev-vdW-DF2": 0.0, "r²SCAN+rVV10": 0.0, "optB88-vdW": 0.0, "RPBE": 0.0}, {"member": "RuH2(PF3)4", "rev-vdW-DF2": 0.0, "r²SCAN+rVV10": 0.0, "optB88-vdW": 0.0, "RPBE": 0.0}, {"member": "RuO4", "note": "RuO3 leaves as fast as its vapour pressure in the model allows at 425 to 650 °C in rev-vdW-DF2; 625 to 650 °C in r²SCAN+rVV10; 450 to 650 °C in optB88-vdW. That rate is an upper bound, and the pressure can be several powers of ten off, so any etching, onset or end of growth there is unsure. Up to 400 °C the film is etched as RuO3 in only some functionals (375 to 400 °C in RPBE), so that may be their error. At 375 °C that gas's vapour pressure is about 1e-7 Pa in rev-vdW-DF2, 1e-12 Pa in r²SCAN+rVV10, 1e-7 Pa in optB88-vdW and 1e4 Pa in RPBE.", "rev-vdW-DF2": 0.0, "r²SCAN+rVV10": 0.0, "optB88-vdW": 0.0, "RPBE": 0.0}, {"member": "RuOF4", "note": "RuF4 (which is assumed to be as volatile as RhF4) or RuOF3 (which is assumed to be as volatile as MoOF3) leaves as fast as its vapour pressure in the model allows at 100 °C in rev-vdW-DF2; 150 to 200 °C in r²SCAN+rVV10; 150 to 175 °C in optB88-vdW. That rate is an upper bound, and the pressure can be several powers of ten off, so any etching, onset or end of growth there is unsure. At 500 °C in optB88-vdW the cycles don't settle, but swing, and their mean is given. Such swings need the model's uniform layer, and may not be real. Up to 400 °C the film is etched as RuOF3 (which is assumed to be as volatile as MoOF3) in only some functionals (350 to 400 °C in RPBE), so that may be their error.", "rev-vdW-DF2": 0.0, "r²SCAN+rVV10": 0.0, "optB88-vdW": 0.0, "RPBE": 0.0}, {"member": "[RuCl2(CO)3]2", "note": "The precursor's carbon has no sink in the model's main runs, so any that stays shuts the face, and limits the growth by assumption. A lack of deposition by the precursor alone, or a window's upper end, is therefore no sign that it's stable. In the other limit, if its carbon can also become graphite with no barrier, which may be too easy, the precursor alone first goes on depositing at 300 °C in rev-vdW-DF2. Only bare C atoms and chains become graphite, so any other fragments can jam the face, and delay that by over 100 K. RuCl3 (which is assumed to be as volatile as RuI3) leaves as fast as its vapour pressure in the model allows at 425 to 475 °C in rev-vdW-DF2; 375 to 550 °C in r²SCAN+rVV10; 425 to 525 °C in optB88-vdW. That rate is an upper bound, and the pressure can be several powers of ten off, so any etching, onset or end of growth there is unsure.", "rev-vdW-DF2": 0.0, "r²SCAN+rVV10": 0.0, "optB88-vdW": 0.0, "RPBE": 0.0}], "agreement": {"margin": 25.0, "all methods but RPBE": {"on_each_member's_sign": {"agree": 0, "disagree": 0, "too_close_to_tell": 32}, "on_each_pair's_order": {"agree": 0, "disagree": 0, "too_close_to_tell": 496}}, "all methods": {"on_each_member's_sign": {"agree": 0, "disagree": 0, "too_close_to_tell": 32}, "on_each_pair's_order": {"agree": 0, "disagree": 0, "too_close_to_tell": 496}}, "r²SCAN+rVV10 against rev-vdW-DF2": {"on_each_member's_sign": {"agree": 0, "disagree": 0, "too_close_to_tell": 32}, "on_each_pair's_order": {"agree": 0, "disagree": 0, "too_close_to_tell": 496}, "mean_difference": 0.0, "mean_absolute_difference_as_percent_of_the_mean_size": null, "mean_absolute_difference_in_changes_between_members_as_percent_of_their_mean_size": null}, "optB88-vdW against rev-vdW-DF2": {"on_each_member's_sign": {"agree": 0, "disagree": 0, "too_close_to_tell": 32}, "on_each_pair's_order": {"agree": 0, "disagree": 0, "too_close_to_tell": 496}, "mean_difference": 0.0, "mean_absolute_difference_as_percent_of_the_mean_size": null, "mean_absolute_difference_in_changes_between_members_as_percent_of_their_mean_size": null}, "RPBE against rev-vdW-DF2": {"on_each_member's_sign": {"agree": 0, "disagree": 0, "too_close_to_tell": 32}, "on_each_pair's_order": {"agree": 0, "disagree": 0, "too_close_to_tell": 496}, "mean_difference": 0.0, "mean_absolute_difference_as_percent_of_the_mean_size": null, "mean_absolute_difference_in_changes_between_members_as_percent_of_their_mean_size": null}}}]}